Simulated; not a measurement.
{"series": "Thermal ALD on Mo(111) with O2 and then H2", "what_changes": "the metal's precursor", "about": "These values are gathered from the members' own records, and the series may have further members that aren't given here. A pair of members is compared in the methods that have both. The methods disagree on it if two put it in opposite orders, each by more than any stated margin, and it's otherwise too close to tell if one is within that margin. Signs are counted likewise. A percentage is null where the mean size is within the margin. Agreement between methods doesn't show that they're right.", "quantities": [{"quantity": "the lowest temperature at which the film grows, limited or not, in K", "methods_and_checks": ["Our own mean-field simulations of thermal ALD on one face of the film, every 25 °C from 50 to 650 °C, with rate constants from plane-wave DFT: rev-vdW-DF2's structures and vibrations, and each functional's single points. Doses are 10 Pa of the precursor for 2 s and 100 Pa of each co-reactant for 10 s. optB88-vdW is close kin to rev-vdW-DF2, and RPBE has no dispersion, which can give a molecule a false barrier to landing. The model has only the film's own surface and buries free carbon only where a quantity says so, so it can miss the decomposition that ends a real window. It assumes that by-products never return, so that an uphill cycle can run, that a dose of Si or B limits itself, and that just one layer of a compound film can react in a cycle, and mixes freely. It also assumes that H and a co-reactant's own species don't crowd the precursor's, though in DFT's layers they do. Many windows rest on that, so a note gives rev-vdW-DF2's value with shared crowding where it differs. Each cycle has its own list of steps, whose choice can change a carbon-bearing precursor's growth hundreds of times, and decide whether there is any. A full layer can jam, since a step's products need their whole size in it, which can give a false lack of growth. Growth can be very sensitive to those sizes: making one residue 7% smaller cut one cycle's a hundredfold, and giving fragments that differ only in H their own sizes, in place of one, moved some onsets by over 200 K, in several functionals alike. Growth counts as the film's where it's near its composition, the precursor doesn't go on depositing with its residues, and no one foreign solid stays favoured, with over one atom a nm² of its foreign elements on the face, through all the doses (in unlimited growth, the precursor's) of the last cycle, or of most of the last ones where they swing. One usually is after some dose, so a real film may be impure. Growth doesn't count as self-limited where a longer dose of the precursor, or of a co-reactant with Al or Zn, was found to raise the deposit steeply, to several layers. All four functionals put every checked deposition from a halide, a carbonyl or RuO4 too far uphill, by about half of its enthalpy's mean size, so a lack of growth, or etching, may be false even where they agree. This model missed our pass mark against published processes (70% of each outcome right, and temperatures within 50 K, better than guessing their median and 75% in order). So did an earlier version, whose cases guided its changes. It ran at its own doses, on flat faces, and is fitted to no case, but wasn't built blind to any. Growth counted, self-limited or not, at any temperature that the paper tried, unless one foreign solid stayed favoured. The figures are rev-vdW-DF2's. Its new cases are too few for a pass. Of 6 processes that grew the metal, it grew it in 3, but all of those are just old cases with one more dose. In 6 that grew an oxide or a nitride, it grew no metal, but nothing else either. For 7 precursors, its temperatures of decomposition were a mean 219 K from the published ones (42% of the absolute temperature; +162 K with its sign), or 120 K (23%; +40 K) if their carbon can become graphite, against 85 K for guessing their median. Many of the published ones are only upper bounds, and one is disputed. On the old cases, which are no test of the changes, it grew the metal in 19 of the 24 that did (RPBE in 4, and rev-vdW-DF2 in 2 if every adsorbate crowds every other), and wrongly in 3 of the 11 that didn't. It was off by 78 K (16%; +58 K) in 18 lowest reported temperatures of growth, against 47 K for guessing, and by 267 K (50%; +255 K) in 8 of decomposition, or 126 K (24%; +37 K) with graphite, against 86 K. Temperatures outside 50 to 650 °C count as those ends, and without graphite 9 of the 15 precursors didn't decompose below 650 °C. Most of the processes that grew the metal burn the ligands of Ru, Rh or Ir, and none confirms the model's growth from a chloride, or of a silicide or an aluminide. The model also missed our pass mark on published processes for Co, Cu, Ni, Pt, W and four nitrides, with no silicide or aluminide among them. They were listed beforehand, but the model was then changed after runs on closely related cycles, and a few weren't calculated. In rev-vdW-DF2 it grew the metal in 13 of 15 that did (7 if every adsorbate crowds every other, and 4 in RPBE), though two of those were only a Cu precursor's own decomposition. The count stayed at 13 until more of nitrogen's steps were added, which made it 14, but that came after these results had been seen, so the gain is no test. It grew the metal in just 2 of 12 more that had been set aside as poorer tests. It grew a conducting nitride in 2 of 10 that did, and only from 450 °C. Of 28 that gave an oxide, another nitride or nothing, it wrongly grew the conductor in 11 (4 with that crowding), and nothing in 14. With O₂ or O₃ as the only co-reactant, all 12 processes of Co, Cu, Ni and W really gave oxides, but it gave the metal in 7. It was off by a mean 122 K (23% of the absolute temperature; +89 K with its sign) in 11 lowest reported temperatures of growth, most of all on the nitrides, against 79 K for guessing their median. In 11 temperatures of decomposition, many only bounds and none on Cu or Ni, it was off by 264 K (51%; +264 K), or 135 K (26%; +84 K) with graphite, against 66 K. Those figures count as 650 °C the 2 that didn't grow below that, and the 7 that didn't decompose (1 with graphite)."], "members": [{"member": "Mo((CH3)3CN)2(N(CH3)2)2", "note": "None up to 923 K in RPBE. With shared crowding, 898 K. At 400 °C rev-vdW-DF2 favours solid MoC after Mo((CH3)3CN)2(N(CH3)2)2, by 0.28 eV an atom; and MoO2 after O2, by 1.51 eV an atom. The model keeps such atoms on top, for another dose to remove, so a real film may be less pure, or that solid. The precursor's carbon has no sink in the model's main runs, so any that stays shuts the face, and limits the growth by assumption. A lack of deposition by the precursor alone, or a window's upper end, is therefore no sign that it's stable. In the other limit, if its carbon can also become graphite with no barrier, which may be too easy, the precursor alone first goes on depositing at 225 °C in rev-vdW-DF2. Only bare C atoms and chains become graphite, so any other fragments can jam the face, and delay that by over 100 K. MoO3 leaves as fast as its vapour pressure in the model allows at 625 to 650 °C in rev-vdW-DF2; 300 to 375 °C in RPBE. That rate is an upper bound, and the pressure can be several powers of ten off, so any etching, onset or end of growth there is unsure. At 325 °C in RPBE the cycles don't settle, but swing, and their mean is given. Such swings need the model's uniform layer, and may not be real. Up to 400 °C the film is etched as MoO3 in only some functionals (325 to 400 °C in RPBE), so that may be their error. At 325 °C that gas's vapour pressure is about 1e-17 Pa in rev-vdW-DF2, 1e-21 Pa in r²SCAN+rVV10, 1e-19 Pa in optB88-vdW and 1e-6 Pa in RPBE. Near or below the simulated amounts of O*, DFT's layers rebuild the face or react, so their saturation is unsure, and a real face may go on reacting.", "rev-vdW-DF2": 648.0, "r²SCAN+rVV10": 648.0, "optB88-vdW": 698.0}, {"member": "Mo(C6H6)2", "note": "None up to 923 K in RPBE. With shared crowding, 798 K. The cycles already deposit from 523 K in rev-vdW-DF2 (solid MoO2), 573 K in r²SCAN+rVV10 (solid MoO2) and 548 K in optB88-vdW (solid MoO2), and only the favouring of that solid keeps this from counting. How much of it would form wasn't calculated. At 350 °C rev-vdW-DF2 favours solid C after Mo(C6H6)2, by 0.86 eV an atom; and MoO2 after O2, by 1.55 eV an atom. The model keeps such atoms on top, for another dose to remove, so a real film may be less pure, or that solid. The precursor's carbon has no sink in the model's main runs, so any that stays shuts the face, and limits the growth by assumption. A lack of deposition by the precursor alone, or a window's upper end, is therefore no sign that it's stable. In the other limit, if its carbon can also become graphite with no barrier, which may be too easy, the precursor alone first goes on depositing at 250 °C in rev-vdW-DF2. Only bare C atoms and chains become graphite, so any other fragments can jam the face, and delay that by over 100 K. MoO3 leaves as fast as its vapour pressure in the model allows at 625 to 650 °C in rev-vdW-DF2; 300 to 375 °C in RPBE. That rate is an upper bound, and the pressure can be several powers of ten off, so any etching, onset or end of growth there is unsure. At 325 °C in RPBE the cycles don't settle, but swing, and their mean is given. Such swings need the model's uniform layer, and may not be real. Up to 400 °C the film is etched as MoO3 in only some functionals (325 to 400 °C in RPBE), so that may be their error. At 325 °C that gas's vapour pressure is about 1e-17 Pa in rev-vdW-DF2, 1e-21 Pa in r²SCAN+rVV10, 1e-19 Pa in optB88-vdW and 1e-6 Pa in RPBE. Near or below the simulated amounts of O*, DFT's layers rebuild the face or react, so their saturation is unsure, and a real face may go on reacting.", "rev-vdW-DF2": 573.0, "r²SCAN+rVV10": 623.0, "optB88-vdW": 623.0}, {"member": "Mo(CH2CHCH2)Cp(CO)2", "note": "With shared crowding, 898 K. The cycles already deposit from 598 K in r²SCAN+rVV10 (solid MoO2) and 548 K in optB88-vdW (solid MoO2), and only the favouring of that solid keeps this from counting. How much of it would form wasn't calculated. At 350 °C rev-vdW-DF2 favours solid C after Mo(CH2CHCH2)Cp(CO)2, by 0.54 eV an atom; and MoO2 after O2, by 1.55 eV an atom. The model keeps such atoms on top, for another dose to remove, so a real film may be less pure, or that solid. As the precursor lands, a ligand already lets go of much of its hold on the metal, so its binding includes that, and its first barriers aren't those of the whole molecule. Whether a search finds such a form is partly chance, and can make similar precursors' binding differ by over 2 eV. The precursor's carbon has no sink in the model's main runs, so any that stays shuts the face, and limits the growth by assumption. A lack of deposition by the precursor alone, or a window's upper end, is therefore no sign that it's stable. In the other limit, if its carbon can also become graphite with no barrier, which may be too easy, the precursor alone first goes on depositing at 150 °C in rev-vdW-DF2. Only bare C atoms and chains become graphite, so any other fragments can jam the face, and delay that by over 100 K. MoO3 leaves as fast as its vapour pressure in the model allows at 625 to 650 °C in rev-vdW-DF2; 300 to 375 °C in RPBE. That rate is an upper bound, and the pressure can be several powers of ten off, so any etching, onset or end of growth there is unsure. At 325 °C in RPBE the cycles don't settle, but swing, and their mean is given. Such swings need the model's uniform layer, and may not be real. Up to 400 °C the film is etched as MoO3 in only some functionals (350 to 400 °C in RPBE), so that may be their error. At 350 °C that gas's vapour pressure is about 1e-16 Pa in rev-vdW-DF2, 1e-20 Pa in r²SCAN+rVV10, 1e-17 Pa in optB88-vdW and 1e-5 Pa in RPBE. Near or below the simulated amounts of O*, DFT's layers rebuild the face or react, so their saturation is unsure, and a real face may go on reacting.", "rev-vdW-DF2": 573.0, "r²SCAN+rVV10": 623.0, "optB88-vdW": 623.0, "RPBE": 573.0}, {"member": "Mo(CO)6", "note": "None up to 923 K in rev-vdW-DF2, r²SCAN+rVV10, optB88-vdW and RPBE. How much of it would form wasn't calculated. At 175 to 200 °C in RPBE the deposit rises in step with the precursor's dose, though the precursor alone deposits almost nothing. That run has only the shared steps, and may crowd the precursor's own O, N or Si differently, so either result may be false. The precursor's carbon has no sink in the model's main runs, so any that stays shuts the face, and limits the growth by assumption. A lack of deposition by the precursor alone, or a window's upper end, is therefore no sign that it's stable. In the other limit, if its carbon can also become graphite with no barrier, which may be too easy, the precursor alone first goes on depositing at 100 °C in rev-vdW-DF2. Only bare C atoms and chains become graphite, so any other fragments can jam the face, and delay that by over 100 K. In r²SCAN+rVV10 the equations couldn't be integrated at some temperatures up to 400 °C, which count as giving no growth. MoO3 leaves as fast as its vapour pressure in the model allows at 625 to 650 °C in rev-vdW-DF2; 300 to 375 °C in RPBE. That rate is an upper bound, and the pressure can be several powers of ten off, so any etching, onset or end of growth there is unsure. Near or below the simulated amounts of O*, DFT's layers rebuild the face or react, so their saturation is unsure, and a real face may go on reacting."}, {"member": "Mo(N(CH3)2)4", "note": "None up to 923 K in RPBE. With shared crowding, 898 K. The cycles already deposit from 573 K in rev-vdW-DF2 (solid MoO2), 623 K in r²SCAN+rVV10 (solid MoO2) and 598 K in optB88-vdW (solid MoO2), and only the favouring of that solid keeps this from counting. How much of it would form wasn't calculated. At 375 °C rev-vdW-DF2 favours solid MoC after Mo(N(CH3)2)4, by 0.30 eV an atom; and MoO2 after O2, by 1.53 eV an atom. The model keeps such atoms on top, for another dose to remove, so a real film may be less pure, or that solid. The precursor's carbon has no sink in the model's main runs, so any that stays shuts the face, and limits the growth by assumption. A lack of deposition by the precursor alone, or a window's upper end, is therefore no sign that it's stable. In the other limit, if its carbon can also become graphite with no barrier, which may be too easy, the precursor alone first goes on depositing at 225 °C in rev-vdW-DF2. Only bare C atoms and chains become graphite, so any other fragments can jam the face, and delay that by over 100 K. MoO3 leaves as fast as its vapour pressure in the model allows at 625 to 650 °C in rev-vdW-DF2; 300 to 375 °C in RPBE. That rate is an upper bound, and the pressure can be several powers of ten off, so any etching, onset or end of growth there is unsure. Up to 400 °C the film is etched as MoO3 in only some functionals (325 to 400 °C in RPBE), so that may be their error. At 325 °C that gas's vapour pressure is about 1e-17 Pa in rev-vdW-DF2, 1e-21 Pa in r²SCAN+rVV10, 1e-19 Pa in optB88-vdW and 1e-6 Pa in RPBE. Near or below the simulated amounts of N* and O*, DFT's layers rebuild the face or react, so their saturation is unsure, and a real face may go on reacting.", "rev-vdW-DF2": 623.0, "r²SCAN+rVV10": 648.0, "optB88-vdW": 648.0}, {"member": "Mo(PhEt)2", "note": "None up to 923 K in RPBE. With shared crowding, none. The cycles already deposit from 548 K in rev-vdW-DF2 (solid MoO2), 573 K in r²SCAN+rVV10 (solid MoO2) and 548 K in optB88-vdW (solid MoO2), and only the favouring of that solid keeps this from counting. How much of it would form wasn't calculated. At 375 °C rev-vdW-DF2 favours solid MoC after Mo(PhEt)2, by 0.30 eV an atom; and MoO2 after O2, by 1.53 eV an atom. The model keeps such atoms on top, for another dose to remove, so a real film may be less pure, or that solid. At 275 and 525 °C in rev-vdW-DF2; 275 and 500 °C in optB88-vdW the deposit rises in step with the precursor's dose, though the precursor alone deposits almost nothing. That run has only the shared steps, and may crowd the precursor's own O, N or Si differently, so either result may be false. As the precursor lands, a ligand already lets go of much of its hold on the metal, so its binding includes that, and its first barriers aren't those of the whole molecule. Whether a search finds such a form is partly chance, and can make similar precursors' binding differ by over 2 eV. The precursor's carbon has no sink in the model's main runs, so any that stays shuts the face, and limits the growth by assumption. A lack of deposition by the precursor alone, or a window's upper end, is therefore no sign that it's stable. In the other limit, if its carbon can also become graphite with no barrier, which may be too easy, the precursor alone first goes on depositing at 50 °C in rev-vdW-DF2. Only bare C atoms and chains become graphite, so any other fragments can jam the face, and delay that by over 100 K. MoO3 leaves as fast as its vapour pressure in the model allows at 625 to 650 °C in rev-vdW-DF2; 300 to 375 °C in RPBE. That rate is an upper bound, and the pressure can be several powers of ten off, so any etching, onset or end of growth there is unsure. Growth counts as self-limited at 425 to 550 °C in r²SCAN+rVV10; 425 to 475 °C in optB88-vdW, though it's unlimited at a lower temperature. Only thresholds tell the two apart, so it may still rise in step with the dose. Growth counts as self-limited at 400 to 475 °C in rev-vdW-DF2, but may not be saturated, since at up to 100 K less the deposit rises steeply with a longer dose. At 325 °C in RPBE the cycles don't settle, but swing, and their mean is given. Such swings need the model's uniform layer, and may not be real. Up to 400 °C the film is etched as MoO3 in only some functionals (325 to 400 °C in RPBE), so that may be their error. At 325 °C that gas's vapour pressure is about 1e-17 Pa in rev-vdW-DF2, 1e-21 Pa in r²SCAN+rVV10, 1e-19 Pa in optB88-vdW and 1e-6 Pa in RPBE. Near or below the simulated amounts of O*, DFT's layers rebuild the face or react, so their saturation is unsure, and a real face may go on reacting.", "rev-vdW-DF2": 598.0, "r²SCAN+rVV10": 648.0, "optB88-vdW": 698.0}, {"member": "MoCl4", "note": "None up to 923 K in rev-vdW-DF2, r²SCAN+rVV10, optB88-vdW and RPBE. MoCl3 or MoO3 leaves as fast as its vapour pressure in the model allows at 325 and 650 °C in rev-vdW-DF2; 350 to 375 °C in r²SCAN+rVV10; 300 to 375 °C in RPBE. That rate is an upper bound, and the pressure can be several powers of ten off, so any etching, onset or end of growth there is unsure. At 325 °C in RPBE the cycles don't settle, but swing, and their mean is given. Such swings need the model's uniform layer, and may not be real. Near or below the simulated amounts of O*, DFT's layers rebuild the face or react, so their saturation is unsure, and a real face may go on reacting."}, {"member": "MoCl5", "note": "None up to 923 K in rev-vdW-DF2, r²SCAN+rVV10, optB88-vdW and RPBE. MoO3 leaves as fast as its vapour pressure in the model allows at 650 °C in rev-vdW-DF2; 300 to 350 °C in RPBE. That rate is an upper bound, and the pressure can be several powers of ten off, so any etching, onset or end of growth there is unsure. Near or below the simulated amounts of O*, DFT's layers rebuild the face or react, so their saturation is unsure, and a real face may go on reacting."}, {"member": "MoCp(CO)2(NO)", "note": "With shared crowding, 898 K. The cycles already deposit from 548 K in rev-vdW-DF2 (solid MoO2), 573 K in r²SCAN+rVV10 (solid MoO2) and 548 K in optB88-vdW (solid MoO2), and only the favouring of that solid keeps this from counting. How much of it would form wasn't calculated. At 375 °C rev-vdW-DF2 favours solid C after MoCp(CO)2(NO), by 0.74 eV an atom; and MoO2 after O2, by 1.53 eV an atom. The model keeps such atoms on top, for another dose to remove, so a real film may be less pure, or that solid. As the precursor lands, a ligand already lets go of much of its hold on the metal, so its binding includes that, and its first barriers aren't those of the whole molecule. Whether a search finds such a form is partly chance, and can make similar precursors' binding differ by over 2 eV. The precursor's carbon has no sink in the model's main runs, so any that stays shuts the face, and limits the growth by assumption. A lack of deposition by the precursor alone, or a window's upper end, is therefore no sign that it's stable. In the other limit, if its carbon can also become graphite with no barrier, which may be too easy, the precursor alone first goes on depositing at 300 °C in rev-vdW-DF2. Only bare C atoms and chains become graphite, so any other fragments can jam the face, and delay that by over 100 K. MoO3 leaves as fast as its vapour pressure in the model allows at 625 to 650 °C in rev-vdW-DF2; 300 to 375 °C in RPBE. That rate is an upper bound, and the pressure can be several powers of ten off, so any etching, onset or end of growth there is unsure. At 325 °C in RPBE the cycles don't settle, but swing, and their mean is given. Such swings need the model's uniform layer, and may not be real. Up to 400 °C the film is etched as MoO3 in only some functionals (375 °C in RPBE), so that may be their error. At 375 °C that gas's vapour pressure is about 1e-15 Pa in rev-vdW-DF2, 1e-18 Pa in r²SCAN+rVV10, 1e-16 Pa in optB88-vdW and 1e-4 Pa in RPBE. Near or below the simulated amounts of O*, DFT's layers rebuild the face or react, so their saturation is unsure, and a real face may go on reacting.", "rev-vdW-DF2": 598.0, "r²SCAN+rVV10": 623.0, "optB88-vdW": 623.0, "RPBE": 598.0}, {"member": "MoH2Cp2", "note": "With shared crowding, 898 K. The cycles already deposit from 548 K in rev-vdW-DF2 (solid MoO2), 548 K in r²SCAN+rVV10 (solid MoO2) and 548 K in optB88-vdW (solid MoO2), and only the favouring of that solid keeps this from counting. How much of it would form wasn't calculated. At 350 °C rev-vdW-DF2 favours solid C after MoH2Cp2, by 1.21 eV an atom; and MoO2 after O2, by 1.55 eV an atom. The model keeps such atoms on top, for another dose to remove, so a real film may be less pure, or that solid. As the precursor lands, a ligand already lets go of much of its hold on the metal, so its binding includes that, and its first barriers aren't those of the whole molecule. Whether a search finds such a form is partly chance, and can make similar precursors' binding differ by over 2 eV. The precursor's carbon has no sink in the model's main runs, so any that stays shuts the face, and limits the growth by assumption. A lack of deposition by the precursor alone, or a window's upper end, is therefore no sign that it's stable. In the other limit, if its carbon can also become graphite with no barrier, which may be too easy, the precursor alone first goes on depositing at 125 °C in rev-vdW-DF2. Only bare C atoms and chains become graphite, so any other fragments can jam the face, and delay that by over 100 K. MoO3 leaves as fast as its vapour pressure in the model allows at 625 to 650 °C in rev-vdW-DF2; 300 to 375 °C in RPBE. That rate is an upper bound, and the pressure can be several powers of ten off, so any etching, onset or end of growth there is unsure. At 325 °C in RPBE the cycles don't settle, but swing, and their mean is given. Such swings need the model's uniform layer, and may not be real. Up to 400 °C the film is etched as MoO3 in only some functionals (350 to 400 °C in RPBE), so that may be their error. At 350 °C that gas's vapour pressure is about 1e-16 Pa in rev-vdW-DF2, 1e-20 Pa in r²SCAN+rVV10, 1e-17 Pa in optB88-vdW and 1e-5 Pa in RPBE. Near or below the simulated amounts of O*, DFT's layers rebuild the face or react, so their saturation is unsure, and a real face may go on reacting.", "rev-vdW-DF2": 573.0, "r²SCAN+rVV10": 623.0, "optB88-vdW": 598.0, "RPBE": 598.0}, {"member": "MoO2(acac)2", "note": "With shared crowding, 923 K. The cycles already deposit from 748 K in RPBE (solid Mo2C), and only the favouring of that solid keeps this from counting. How much of it would form wasn't calculated. At 400 °C rev-vdW-DF2 favours solid C after MoO2(acac)2, by 0.56 eV an atom; and C after O2, by 3.16 eV an atom. The model keeps such atoms on top, for another dose to remove, so a real film may be less pure, or that solid. As the precursor lands, a ligand already lets go of much of its hold on the metal, so its binding includes that, and its first barriers aren't those of the whole molecule. Whether a search finds such a form is partly chance, and can make similar precursors' binding differ by over 2 eV. The precursor's carbon has no sink in the model's main runs, so any that stays shuts the face, and limits the growth by assumption. A lack of deposition by the precursor alone, or a window's upper end, is therefore no sign that it's stable. In the other limit, if its carbon can also become graphite with no barrier, which may be too easy, the precursor alone first goes on depositing at 475 °C in rev-vdW-DF2. Only bare C atoms and chains become graphite, so any other fragments can jam the face, and delay that by over 100 K. MoO2 or MoO3 leaves as fast as its vapour pressure in the model allows at 650 °C in rev-vdW-DF2; 325 to 350 and 625 to 650 °C in RPBE. That rate is an upper bound, and the pressure can be several powers of ten off, so any etching, onset or end of growth there is unsure. At 400 °C in r²SCAN+rVV10 the cycles don't settle, but swing, and their mean is given. Such swings need the model's uniform layer, and may not be real. Up to 400 °C the film is etched as MoO3 in only some functionals (325 to 400 °C in RPBE), so that may be their error. At 325 °C that gas's vapour pressure is about 1e-17 Pa in rev-vdW-DF2, 1e-21 Pa in r²SCAN+rVV10, 1e-19 Pa in optB88-vdW and 1e-6 Pa in RPBE. In rev-vdW-DF2 at 175 to 500 and 650 °C the cycles leave over 1.5 units of adsorbed oxide on each nm². Its crowding is from DFT's layers, which from 5 or 6 units a nm² are two storeys of linked oxide, so a real face may go on oxidising. Those curves are unsure among O*, and any oxyhalides keep their footprints. Near or below the simulated amounts of O*, DFT's layers rebuild the face or react, so their saturation is unsure, and a real face may go on reacting.", "rev-vdW-DF2": 673.0, "r²SCAN+rVV10": 698.0, "optB88-vdW": 698.0, "RPBE": 798.0}, {"member": "MoO2Br2", "note": "None up to 923 K in RPBE. With shared crowding, none. The cycles already deposit from 648 K in rev-vdW-DF2 (solid MoO2), 673 K in r²SCAN+rVV10 (solid MoO2) and 723 K in optB88-vdW (solid MoO2), and only the favouring of that solid keeps this from counting. How much of it would form wasn't calculated. At 400 °C rev-vdW-DF2 favours solid MoO2 after MoO2Br2, by 0.28 eV an atom; and MoO2 after O2, by 1.51 eV an atom. The model keeps such atoms on top, for another dose to remove, so a real film may be less pure, or that solid. MoO2 or MoO2Br or MoO3 leaves as fast as its vapour pressure in the model allows at 625 to 650 °C in rev-vdW-DF2; 525 to 550 °C in r²SCAN+rVV10; 500 to 525 °C in optB88-vdW; 325 to 350 and 625 to 650 °C in RPBE. That rate is an upper bound, and the pressure can be several powers of ten off, so any etching, onset or end of growth there is unsure. At 400 °C in r²SCAN+rVV10 the cycles don't settle, but swing, and their mean is given. Such swings need the model's uniform layer, and may not be real. Up to 400 °C the film is etched as MoO3 in only some functionals (325 to 400 °C in RPBE), so that may be their error. At 325 °C that gas's vapour pressure is about 1e-17 Pa in rev-vdW-DF2, 1e-21 Pa in r²SCAN+rVV10, 1e-19 Pa in optB88-vdW and 1e-6 Pa in RPBE. In rev-vdW-DF2 at 300 to 650 °C the cycles leave over 1.5 units of adsorbed oxide on each nm². Its crowding is from DFT's layers, which from 5 or 6 units a nm² are two storeys of linked oxide, so a real face may go on oxidising. Those curves are unsure among O*, and any oxyhalides keep their footprints. Near or below the simulated amounts of O*, DFT's layers rebuild the face or react, so their saturation is unsure, and a real face may go on reacting.", "rev-vdW-DF2": 673.0, "r²SCAN+rVV10": 698.0, "optB88-vdW": 773.0}, {"member": "MoO2Cl2", "note": "None up to 923 K in r²SCAN+rVV10 and RPBE. With shared crowding, none. At 550 °C rev-vdW-DF2 favours solid MoO2 after MoO2Cl2, by 0.20 eV an atom; and MoO2 after O2, by 1.39 eV an atom. The model keeps such atoms on top, for another dose to remove, so a real film may be less pure, or that solid. MoO2 or MoO2Cl or MoO3 leaves as fast as its vapour pressure in the model allows at 625 to 650 °C in rev-vdW-DF2; 500 °C in r²SCAN+rVV10; 325 to 350 and 625 to 650 °C in RPBE. That rate is an upper bound, and the pressure can be several powers of ten off, so any etching, onset or end of growth there is unsure. At 375 °C in rev-vdW-DF2; 400 °C in r²SCAN+rVV10; 300 °C in RPBE the cycles don't settle, but swing, and their mean is given. Such swings need the model's uniform layer, and may not be real. Up to 400 °C the film is etched as MoO3 in only some functionals (325 to 400 °C in RPBE), so that may be their error. At 325 °C that gas's vapour pressure is about 1e-17 Pa in rev-vdW-DF2, 1e-21 Pa in r²SCAN+rVV10, 1e-19 Pa in optB88-vdW and 1e-6 Pa in RPBE. In rev-vdW-DF2 at 250 to 650 °C the cycles leave over 1.5 units of adsorbed oxide on each nm². Its crowding is from DFT's layers, which from 5 or 6 units a nm² are two storeys of linked oxide, so a real face may go on oxidising. Those curves are unsure among O*, and any oxyhalides keep their footprints. Near or below the simulated amounts of O*, DFT's layers rebuild the face or react, so their saturation is unsure, and a real face may go on reacting.", "rev-vdW-DF2": 823.0, "optB88-vdW": 773.0}, {"member": "MoO2I2", "note": "None up to 923 K in rev-vdW-DF2 and RPBE. MoO2 or MoO2I or MoO3 leaves as fast as its vapour pressure in the model allows at 500 to 550 and 625 to 650 °C in rev-vdW-DF2; 550 °C in r²SCAN+rVV10; 525 to 650 °C in optB88-vdW; 325 to 350 and 625 to 650 °C in RPBE. That rate is an upper bound, and the pressure can be several powers of ten off, so any etching, onset or end of growth there is unsure. In rev-vdW-DF2 MoO2I2's dose is over 10,000 times its vapour pressure at 50 to 75 °C, so it would probably just condense there. The model doesn't let it, so any growth there may be false. At 400 °C in r²SCAN+rVV10 the cycles don't settle, but swing, and their mean is given. Such swings need the model's uniform layer, and may not be real. Up to 400 °C the film is etched as MoO3 in only some functionals (325 to 400 °C in RPBE), so that may be their error. At 325 °C that gas's vapour pressure is about 1e-17 Pa in rev-vdW-DF2, 1e-21 Pa in r²SCAN+rVV10, 1e-19 Pa in optB88-vdW and 1e-6 Pa in RPBE. In rev-vdW-DF2 at 300 to 650 °C the cycles leave over 1.5 units of adsorbed oxide on each nm². Its crowding is from DFT's layers, which from 5 or 6 units a nm² are two storeys of linked oxide, so a real face may go on oxidising. Those curves are unsure among O*, and any oxyhalides keep their footprints. Near or below the simulated amounts of O*, DFT's layers rebuild the face or react, so their saturation is unsure, and a real face may go on reacting.", "r²SCAN+rVV10": 748.0, "optB88-vdW": 898.0}, {"member": "MoOCl4", "note": "None up to 923 K in rev-vdW-DF2, r²SCAN+rVV10, optB88-vdW and RPBE. MoO2 or MoO3 leaves as fast as its vapour pressure in the model allows at 625 to 650 °C in rev-vdW-DF2; 325 to 375 and 625 to 650 °C in RPBE. That rate is an upper bound, and the pressure can be several powers of ten off, so any etching, onset or end of growth there is unsure. At 400 °C in r²SCAN+rVV10; 300 °C in RPBE the cycles don't settle, but swing, and their mean is given. Such swings need the model's uniform layer, and may not be real. In rev-vdW-DF2 at 300 to 650 °C the cycles leave over 1.5 units of adsorbed oxide on each nm². Its crowding is from DFT's layers, which from 5 or 6 units a nm² are two storeys of linked oxide, so a real face may go on oxidising. Those curves are unsure among O*, and any oxyhalides keep their footprints. Near or below the simulated amounts of O*, DFT's layers rebuild the face or react, so their saturation is unsure, and a real face may go on reacting."}], "agreement": {"margin": 25.0, "all methods but RPBE": {"on_each_member's_sign": {"agree": 11, "disagree": 0}, "on_each_pair's_order": {"agree": 28, "disagree": 0, "too_close_to_tell": 26}}, "all methods": {"on_each_member's_sign": {"agree": 11, "disagree": 0}, "on_each_pair's_order": {"agree": 28, "disagree": 0, "too_close_to_tell": 26}}, "rev-vdW-DF2 against optB88-vdW": {"on_each_member's_sign": {"agree": 10, "disagree": 0}, "on_each_pair's_order": {"agree": 24, "disagree": 0, "too_close_to_tell": 21}, "mean_difference": -40.0, "mean_absolute_difference_as_percent_of_the_mean_size": 7.4, "mean_absolute_difference_in_changes_between_members_as_percent_of_their_mean_size": 64.1}, "r²SCAN+rVV10 against optB88-vdW": {"on_each_member's_sign": {"agree": 10, "disagree": 0}, "on_each_pair's_order": {"agree": 21, "disagree": 0, "too_close_to_tell": 24}, "mean_difference": -30.0, "mean_absolute_difference_as_percent_of_the_mean_size": 5.1, "mean_absolute_difference_in_changes_between_members_as_percent_of_their_mean_size": 56.8}, "RPBE against optB88-vdW": {"on_each_member's_sign": {"agree": 4, "disagree": 0}, "on_each_pair's_order": {"agree": 3, "disagree": 0, "too_close_to_tell": 3}, "mean_difference": 6.25, "mean_absolute_difference_as_percent_of_the_mean_size": 6.9, "mean_absolute_difference_in_changes_between_members_as_percent_of_their_mean_size": 158.3}}}, {"quantity": "the lowest temperature at which the precursor by itself goes on depositing its metal, or a carbide, nitride, oxide or phosphide of it, in K", "methods_and_checks": ["Our own mean-field simulations of thermal ALD on one face of the film, every 25 °C from 50 to 650 °C, with rate constants from plane-wave DFT: rev-vdW-DF2's structures and vibrations, and each functional's single points. Doses are 10 Pa of the precursor for 2 s and 100 Pa of each co-reactant for 10 s. optB88-vdW is close kin to rev-vdW-DF2, and RPBE has no dispersion, which can give a molecule a false barrier to landing. The model has only the film's own surface and buries free carbon only where a quantity says so, so it can miss the decomposition that ends a real window. It assumes that by-products never return, so that an uphill cycle can run, that a dose of Si or B limits itself, and that just one layer of a compound film can react in a cycle, and mixes freely. It also assumes that H and a co-reactant's own species don't crowd the precursor's, though in DFT's layers they do. Many windows rest on that, so a note gives rev-vdW-DF2's value with shared crowding where it differs. Each cycle has its own list of steps, whose choice can change a carbon-bearing precursor's growth hundreds of times, and decide whether there is any. A full layer can jam, since a step's products need their whole size in it, which can give a false lack of growth. Growth can be very sensitive to those sizes: making one residue 7% smaller cut one cycle's a hundredfold, and giving fragments that differ only in H their own sizes, in place of one, moved some onsets by over 200 K, in several functionals alike. Growth counts as the film's where it's near its composition, the precursor doesn't go on depositing with its residues, and no one foreign solid stays favoured, with over one atom a nm² of its foreign elements on the face, through all the doses (in unlimited growth, the precursor's) of the last cycle, or of most of the last ones where they swing. One usually is after some dose, so a real film may be impure. Growth doesn't count as self-limited where a longer dose of the precursor, or of a co-reactant with Al or Zn, was found to raise the deposit steeply, to several layers. All four functionals put every checked deposition from a halide, a carbonyl or RuO4 too far uphill, by about half of its enthalpy's mean size, so a lack of growth, or etching, may be false even where they agree. This model missed our pass mark against published processes (70% of each outcome right, and temperatures within 50 K, better than guessing their median and 75% in order). So did an earlier version, whose cases guided its changes. It ran at its own doses, on flat faces, and is fitted to no case, but wasn't built blind to any. Growth counted, self-limited or not, at any temperature that the paper tried, unless one foreign solid stayed favoured. The figures are rev-vdW-DF2's. Its new cases are too few for a pass. Of 6 processes that grew the metal, it grew it in 3, but all of those are just old cases with one more dose. In 6 that grew an oxide or a nitride, it grew no metal, but nothing else either. For 7 precursors, its temperatures of decomposition were a mean 219 K from the published ones (42% of the absolute temperature; +162 K with its sign), or 120 K (23%; +40 K) if their carbon can become graphite, against 85 K for guessing their median. Many of the published ones are only upper bounds, and one is disputed. On the old cases, which are no test of the changes, it grew the metal in 19 of the 24 that did (RPBE in 4, and rev-vdW-DF2 in 2 if every adsorbate crowds every other), and wrongly in 3 of the 11 that didn't. It was off by 78 K (16%; +58 K) in 18 lowest reported temperatures of growth, against 47 K for guessing, and by 267 K (50%; +255 K) in 8 of decomposition, or 126 K (24%; +37 K) with graphite, against 86 K. Temperatures outside 50 to 650 °C count as those ends, and without graphite 9 of the 15 precursors didn't decompose below 650 °C. Most of the processes that grew the metal burn the ligands of Ru, Rh or Ir, and none confirms the model's growth from a chloride, or of a silicide or an aluminide. The model also missed our pass mark on published processes for Co, Cu, Ni, Pt, W and four nitrides, with no silicide or aluminide among them. They were listed beforehand, but the model was then changed after runs on closely related cycles, and a few weren't calculated. In rev-vdW-DF2 it grew the metal in 13 of 15 that did (7 if every adsorbate crowds every other, and 4 in RPBE), though two of those were only a Cu precursor's own decomposition. The count stayed at 13 until more of nitrogen's steps were added, which made it 14, but that came after these results had been seen, so the gain is no test. It grew the metal in just 2 of 12 more that had been set aside as poorer tests. It grew a conducting nitride in 2 of 10 that did, and only from 450 °C. Of 28 that gave an oxide, another nitride or nothing, it wrongly grew the conductor in 11 (4 with that crowding), and nothing in 14. With O₂ or O₃ as the only co-reactant, all 12 processes of Co, Cu, Ni and W really gave oxides, but it gave the metal in 7. It was off by a mean 122 K (23% of the absolute temperature; +89 K with its sign) in 11 lowest reported temperatures of growth, most of all on the nitrides, against 79 K for guessing their median. In 11 temperatures of decomposition, many only bounds and none on Cu or Ni, it was off by 264 K (51%; +264 K), or 135 K (26%; +84 K) with graphite, against 66 K. Those figures count as 650 °C the 2 that didn't grow below that, and the 7 that didn't decompose (1 with graphite)."], "members": [{"member": "Mo((CH3)3CN)2(N(CH3)2)2", "note": "No temperature can be given in rev-vdW-DF2, r²SCAN+rVV10, optB88-vdW and RPBE. With shared crowding, 498 K. The precursor's carbon has no sink in the model's main runs, so any that stays shuts the face, and limits the growth by assumption. A lack of deposition by the precursor alone, or a window's upper end, is therefore no sign that it's stable. In the other limit, if its carbon can also become graphite with no barrier, which may be too easy, the precursor alone first goes on depositing at 225 °C in rev-vdW-DF2. Only bare C atoms and chains become graphite, so any other fragments can jam the face, and delay that by over 100 K."}, {"member": "Mo(C6H6)2", "note": "No temperature can be given in rev-vdW-DF2, r²SCAN+rVV10, optB88-vdW and RPBE. The precursor's carbon has no sink in the model's main runs, so any that stays shuts the face, and limits the growth by assumption. A lack of deposition by the precursor alone, or a window's upper end, is therefore no sign that it's stable. In the other limit, if its carbon can also become graphite with no barrier, which may be too easy, the precursor alone first goes on depositing at 250 °C in rev-vdW-DF2. Only bare C atoms and chains become graphite, so any other fragments can jam the face, and delay that by over 100 K."}, {"member": "Mo(CH2CHCH2)Cp(CO)2", "note": "No temperature can be given in rev-vdW-DF2, r²SCAN+rVV10, optB88-vdW and RPBE. As the precursor lands, a ligand already lets go of much of its hold on the metal, so its binding includes that, and its first barriers aren't those of the whole molecule. Whether a search finds such a form is partly chance, and can make similar precursors' binding differ by over 2 eV. The precursor's carbon has no sink in the model's main runs, so any that stays shuts the face, and limits the growth by assumption. A lack of deposition by the precursor alone, or a window's upper end, is therefore no sign that it's stable. In the other limit, if its carbon can also become graphite with no barrier, which may be too easy, the precursor alone first goes on depositing at 150 °C in rev-vdW-DF2. Only bare C atoms and chains become graphite, so any other fragments can jam the face, and delay that by over 100 K. Near or below the simulated amounts of O*, DFT's layers rebuild the face or react, so their saturation is unsure, and a real face may go on reacting."}, {"member": "Mo(CO)6", "note": "At 175 to 200 °C in RPBE the deposit rises in step with the precursor's dose, though the precursor alone deposits almost nothing. That run has only the shared steps, and may crowd the precursor's own O, N or Si differently, so either result may be false. The precursor's carbon has no sink in the model's main runs, so any that stays shuts the face, and limits the growth by assumption. A lack of deposition by the precursor alone, or a window's upper end, is therefore no sign that it's stable. In the other limit, if its carbon can also become graphite with no barrier, which may be too easy, the precursor alone first goes on depositing at 100 °C in rev-vdW-DF2. Only bare C atoms and chains become graphite, so any other fragments can jam the face, and delay that by over 100 K. In r²SCAN+rVV10 the equations couldn't be integrated at some temperatures up to 400 °C, which count as giving no growth. Near or below the simulated amounts of O*, DFT's layers rebuild the face or react, so their saturation is unsure, and a real face may go on reacting.", "rev-vdW-DF2": 373.0, "r²SCAN+rVV10": 373.0, "optB88-vdW": 373.0, "RPBE": 498.0}, {"member": "Mo(N(CH3)2)4", "note": "No temperature can be given in rev-vdW-DF2, r²SCAN+rVV10, optB88-vdW and RPBE. With shared crowding, 448 K. The precursor's carbon has no sink in the model's main runs, so any that stays shuts the face, and limits the growth by assumption. A lack of deposition by the precursor alone, or a window's upper end, is therefore no sign that it's stable. In the other limit, if its carbon can also become graphite with no barrier, which may be too easy, the precursor alone first goes on depositing at 225 °C in rev-vdW-DF2. Only bare C atoms and chains become graphite, so any other fragments can jam the face, and delay that by over 100 K. Near or below the simulated amounts of N*, DFT's layers rebuild the face or react, so their saturation is unsure, and a real face may go on reacting."}, {"member": "Mo(PhEt)2", "note": "No temperature can be given in RPBE. Perhaps lower in rev-vdW-DF2 and r²SCAN+rVV10. At 275 and 525 °C in rev-vdW-DF2; 275 and 500 °C in optB88-vdW the deposit rises in step with the precursor's dose, though the precursor alone deposits almost nothing. That run has only the shared steps, and may crowd the precursor's own O, N or Si differently, so either result may be false. As the precursor lands, a ligand already lets go of much of its hold on the metal, so its binding includes that, and its first barriers aren't those of the whole molecule. Whether a search finds such a form is partly chance, and can make similar precursors' binding differ by over 2 eV. The precursor's carbon has no sink in the model's main runs, so any that stays shuts the face, and limits the growth by assumption. A lack of deposition by the precursor alone, or a window's upper end, is therefore no sign that it's stable. In the other limit, if its carbon can also become graphite with no barrier, which may be too easy, the precursor alone first goes on depositing at 50 °C in rev-vdW-DF2. Only bare C atoms and chains become graphite, so any other fragments can jam the face, and delay that by over 100 K."}, {"member": "MoCl4", "note": "None up to 923 K in rev-vdW-DF2, r²SCAN+rVV10, optB88-vdW and RPBE."}, {"member": "MoCl5", "note": "None up to 923 K in rev-vdW-DF2, r²SCAN+rVV10, optB88-vdW and RPBE."}, {"member": "MoCp(CO)2(NO)", "note": "No temperature can be given in rev-vdW-DF2, r²SCAN+rVV10, optB88-vdW and RPBE. As the precursor lands, a ligand already lets go of much of its hold on the metal, so its binding includes that, and its first barriers aren't those of the whole molecule. Whether a search finds such a form is partly chance, and can make similar precursors' binding differ by over 2 eV. The precursor's carbon has no sink in the model's main runs, so any that stays shuts the face, and limits the growth by assumption. A lack of deposition by the precursor alone, or a window's upper end, is therefore no sign that it's stable. In the other limit, if its carbon can also become graphite with no barrier, which may be too easy, the precursor alone first goes on depositing at 300 °C in rev-vdW-DF2. Only bare C atoms and chains become graphite, so any other fragments can jam the face, and delay that by over 100 K. Near or below the simulated amounts of O*, DFT's layers rebuild the face or react, so their saturation is unsure, and a real face may go on reacting."}, {"member": "MoH2Cp2", "note": "No temperature can be given in rev-vdW-DF2, r²SCAN+rVV10, optB88-vdW and RPBE. As the precursor lands, a ligand already lets go of much of its hold on the metal, so its binding includes that, and its first barriers aren't those of the whole molecule. Whether a search finds such a form is partly chance, and can make similar precursors' binding differ by over 2 eV. The precursor's carbon has no sink in the model's main runs, so any that stays shuts the face, and limits the growth by assumption. A lack of deposition by the precursor alone, or a window's upper end, is therefore no sign that it's stable. In the other limit, if its carbon can also become graphite with no barrier, which may be too easy, the precursor alone first goes on depositing at 125 °C in rev-vdW-DF2. Only bare C atoms and chains become graphite, so any other fragments can jam the face, and delay that by over 100 K."}, {"member": "MoO2(acac)2", "note": "No temperature can be given in rev-vdW-DF2, r²SCAN+rVV10, optB88-vdW and RPBE. As the precursor lands, a ligand already lets go of much of its hold on the metal, so its binding includes that, and its first barriers aren't those of the whole molecule. Whether a search finds such a form is partly chance, and can make similar precursors' binding differ by over 2 eV. The precursor's carbon has no sink in the model's main runs, so any that stays shuts the face, and limits the growth by assumption. A lack of deposition by the precursor alone, or a window's upper end, is therefore no sign that it's stable. In the other limit, if its carbon can also become graphite with no barrier, which may be too easy, the precursor alone first goes on depositing at 475 °C in rev-vdW-DF2. Only bare C atoms and chains become graphite, so any other fragments can jam the face, and delay that by over 100 K. In rev-vdW-DF2 at 175 to 500 and 650 °C the cycles leave over 1.5 units of adsorbed oxide on each nm². Its crowding is from DFT's layers, which from 5 or 6 units a nm² are two storeys of linked oxide, so a real face may go on oxidising. Those curves are unsure among O*, and any oxyhalides keep their footprints. Near or below the simulated amounts of O*, DFT's layers rebuild the face or react, so their saturation is unsure, and a real face may go on reacting."}, {"member": "MoO2Br2", "note": "None up to 923 K in RPBE. MoO2Br leaves as fast as its vapour pressure in the model allows at 525 to 550 °C in r²SCAN+rVV10; 500 to 525 °C in optB88-vdW. That rate is an upper bound, and the pressure can be several powers of ten off, so any etching, onset or end of growth there is unsure. In rev-vdW-DF2 at 300 to 650 °C the cycles leave over 1.5 units of adsorbed oxide on each nm². Its crowding is from DFT's layers, which from 5 or 6 units a nm² are two storeys of linked oxide, so a real face may go on oxidising. Those curves are unsure among O*, and any oxyhalides keep their footprints. Near or below the simulated amounts of O*, DFT's layers rebuild the face or react, so their saturation is unsure, and a real face may go on reacting.", "rev-vdW-DF2": 748.0, "r²SCAN+rVV10": 898.0, "optB88-vdW": 773.0}, {"member": "MoO2Cl2", "note": "None up to 923 K in rev-vdW-DF2, r²SCAN+rVV10, optB88-vdW and RPBE. MoO2Cl leaves as fast as its vapour pressure in the model allows at 500 °C in r²SCAN+rVV10. That rate is an upper bound, and the pressure can be several powers of ten off, so any etching, onset or end of growth there is unsure. In rev-vdW-DF2 at 250 to 650 °C the cycles leave over 1.5 units of adsorbed oxide on each nm². Its crowding is from DFT's layers, which from 5 or 6 units a nm² are two storeys of linked oxide, so a real face may go on oxidising. Those curves are unsure among O*, and any oxyhalides keep their footprints. Near or below the simulated amounts of O*, DFT's layers rebuild the face or react, so their saturation is unsure, and a real face may go on reacting."}, {"member": "MoO2I2", "note": "None up to 923 K in RPBE. MoO2I or MoO3 leaves as fast as its vapour pressure in the model allows at 550 and 650 °C in rev-vdW-DF2; 550 to 650 °C in optB88-vdW. That rate is an upper bound, and the pressure can be several powers of ten off, so any etching, onset or end of growth there is unsure. In rev-vdW-DF2 MoO2I2's dose is over 10,000 times its vapour pressure at 50 to 75 °C, so it would probably just condense there. The model doesn't let it, so any growth there may be false. In rev-vdW-DF2 at 300 to 650 °C the cycles leave over 1.5 units of adsorbed oxide on each nm². Its crowding is from DFT's layers, which from 5 or 6 units a nm² are two storeys of linked oxide, so a real face may go on oxidising. Those curves are unsure among O*, and any oxyhalides keep their footprints. Near or below the simulated amounts of O*, DFT's layers rebuild the face or react, so their saturation is unsure, and a real face may go on reacting.", "rev-vdW-DF2": 523.0, "r²SCAN+rVV10": 573.0, "optB88-vdW": 498.0}, {"member": "MoOCl4", "note": "None up to 923 K in rev-vdW-DF2, r²SCAN+rVV10, optB88-vdW and RPBE. In rev-vdW-DF2 at 300 to 650 °C the cycles leave over 1.5 units of adsorbed oxide on each nm². Its crowding is from DFT's layers, which from 5 or 6 units a nm² are two storeys of linked oxide, so a real face may go on oxidising. Those curves are unsure among O*, and any oxyhalides keep their footprints. Near or below the simulated amounts of O*, DFT's layers rebuild the face or react, so their saturation is unsure, and a real face may go on reacting."}]}, {"quantity": "the lowest temperature at which one dose of the precursor by itself leaves a C atom a nm² in broken ligands, in K", "methods_and_checks": ["Our own mean-field simulations of thermal ALD on one face of the film, every 25 °C from 50 to 650 °C, with rate constants from plane-wave DFT: rev-vdW-DF2's structures and vibrations, and each functional's single points. Doses are 10 Pa of the precursor for 2 s and 100 Pa of each co-reactant for 10 s. optB88-vdW is close kin to rev-vdW-DF2, and RPBE has no dispersion, which can give a molecule a false barrier to landing. The model has only the film's own surface and buries free carbon only where a quantity says so, so it can miss the decomposition that ends a real window. It assumes that by-products never return, so that an uphill cycle can run, that a dose of Si or B limits itself, and that just one layer of a compound film can react in a cycle, and mixes freely. It also assumes that H and a co-reactant's own species don't crowd the precursor's, though in DFT's layers they do. Many windows rest on that, so a note gives rev-vdW-DF2's value with shared crowding where it differs. Each cycle has its own list of steps, whose choice can change a carbon-bearing precursor's growth hundreds of times, and decide whether there is any. A full layer can jam, since a step's products need their whole size in it, which can give a false lack of growth. Growth can be very sensitive to those sizes: making one residue 7% smaller cut one cycle's a hundredfold, and giving fragments that differ only in H their own sizes, in place of one, moved some onsets by over 200 K, in several functionals alike. Growth counts as the film's where it's near its composition, the precursor doesn't go on depositing with its residues, and no one foreign solid stays favoured, with over one atom a nm² of its foreign elements on the face, through all the doses (in unlimited growth, the precursor's) of the last cycle, or of most of the last ones where they swing. One usually is after some dose, so a real film may be impure. Growth doesn't count as self-limited where a longer dose of the precursor, or of a co-reactant with Al or Zn, was found to raise the deposit steeply, to several layers. All four functionals put every checked deposition from a halide, a carbonyl or RuO4 too far uphill, by about half of its enthalpy's mean size, so a lack of growth, or etching, may be false even where they agree. This model missed our pass mark against published processes (70% of each outcome right, and temperatures within 50 K, better than guessing their median and 75% in order). So did an earlier version, whose cases guided its changes. It ran at its own doses, on flat faces, and is fitted to no case, but wasn't built blind to any. Growth counted, self-limited or not, at any temperature that the paper tried, unless one foreign solid stayed favoured. The figures are rev-vdW-DF2's. Its new cases are too few for a pass. Of 6 processes that grew the metal, it grew it in 3, but all of those are just old cases with one more dose. In 6 that grew an oxide or a nitride, it grew no metal, but nothing else either. For 7 precursors, its temperatures of decomposition were a mean 219 K from the published ones (42% of the absolute temperature; +162 K with its sign), or 120 K (23%; +40 K) if their carbon can become graphite, against 85 K for guessing their median. Many of the published ones are only upper bounds, and one is disputed. On the old cases, which are no test of the changes, it grew the metal in 19 of the 24 that did (RPBE in 4, and rev-vdW-DF2 in 2 if every adsorbate crowds every other), and wrongly in 3 of the 11 that didn't. It was off by 78 K (16%; +58 K) in 18 lowest reported temperatures of growth, against 47 K for guessing, and by 267 K (50%; +255 K) in 8 of decomposition, or 126 K (24%; +37 K) with graphite, against 86 K. Temperatures outside 50 to 650 °C count as those ends, and without graphite 9 of the 15 precursors didn't decompose below 650 °C. Most of the processes that grew the metal burn the ligands of Ru, Rh or Ir, and none confirms the model's growth from a chloride, or of a silicide or an aluminide. The model also missed our pass mark on published processes for Co, Cu, Ni, Pt, W and four nitrides, with no silicide or aluminide among them. They were listed beforehand, but the model was then changed after runs on closely related cycles, and a few weren't calculated. In rev-vdW-DF2 it grew the metal in 13 of 15 that did (7 if every adsorbate crowds every other, and 4 in RPBE), though two of those were only a Cu precursor's own decomposition. The count stayed at 13 until more of nitrogen's steps were added, which made it 14, but that came after these results had been seen, so the gain is no test. It grew the metal in just 2 of 12 more that had been set aside as poorer tests. It grew a conducting nitride in 2 of 10 that did, and only from 450 °C. Of 28 that gave an oxide, another nitride or nothing, it wrongly grew the conductor in 11 (4 with that crowding), and nothing in 14. With O₂ or O₃ as the only co-reactant, all 12 processes of Co, Cu, Ni and W really gave oxides, but it gave the metal in 7. It was off by a mean 122 K (23% of the absolute temperature; +89 K with its sign) in 11 lowest reported temperatures of growth, most of all on the nitrides, against 79 K for guessing their median. In 11 temperatures of decomposition, many only bounds and none on Cu or Ni, it was off by 264 K (51%; +264 K), or 135 K (26%; +84 K) with graphite, against 66 K. Those figures count as 650 °C the 2 that didn't grow below that, and the 7 that didn't decompose (1 with graphite)."], "members": [{"member": "Mo((CH3)3CN)2(N(CH3)2)2", "note": "None up to 923 K in RPBE. Perhaps lower in rev-vdW-DF2, r²SCAN+rVV10 and optB88-vdW. The precursor's carbon has no sink in the model's main runs, so any that stays shuts the face, and limits the growth by assumption. A lack of deposition by the precursor alone, or a window's upper end, is therefore no sign that it's stable. In the other limit, if its carbon can also become graphite with no barrier, which may be too easy, the precursor alone first goes on depositing at 225 °C in rev-vdW-DF2. Only bare C atoms and chains become graphite, so any other fragments can jam the face, and delay that by over 100 K."}, {"member": "Mo(C6H6)2", "note": "None up to 923 K in RPBE. Perhaps lower in rev-vdW-DF2, r²SCAN+rVV10 and optB88-vdW. The precursor's carbon has no sink in the model's main runs, so any that stays shuts the face, and limits the growth by assumption. A lack of deposition by the precursor alone, or a window's upper end, is therefore no sign that it's stable. In the other limit, if its carbon can also become graphite with no barrier, which may be too easy, the precursor alone first goes on depositing at 250 °C in rev-vdW-DF2. Only bare C atoms and chains become graphite, so any other fragments can jam the face, and delay that by over 100 K."}, {"member": "Mo(CH2CHCH2)Cp(CO)2", "note": "Perhaps lower in rev-vdW-DF2, r²SCAN+rVV10, optB88-vdW and RPBE. As the precursor lands, a ligand already lets go of much of its hold on the metal, so its binding includes that, and its first barriers aren't those of the whole molecule. Whether a search finds such a form is partly chance, and can make similar precursors' binding differ by over 2 eV. The precursor's carbon has no sink in the model's main runs, so any that stays shuts the face, and limits the growth by assumption. A lack of deposition by the precursor alone, or a window's upper end, is therefore no sign that it's stable. In the other limit, if its carbon can also become graphite with no barrier, which may be too easy, the precursor alone first goes on depositing at 150 °C in rev-vdW-DF2. Only bare C atoms and chains become graphite, so any other fragments can jam the face, and delay that by over 100 K. Near or below the simulated amounts of O*, DFT's layers rebuild the face or react, so their saturation is unsure, and a real face may go on reacting."}, {"member": "Mo(CO)6", "note": "At 175 to 200 °C in RPBE the deposit rises in step with the precursor's dose, though the precursor alone deposits almost nothing. That run has only the shared steps, and may crowd the precursor's own O, N or Si differently, so either result may be false. The precursor's carbon has no sink in the model's main runs, so any that stays shuts the face, and limits the growth by assumption. A lack of deposition by the precursor alone, or a window's upper end, is therefore no sign that it's stable. In the other limit, if its carbon can also become graphite with no barrier, which may be too easy, the precursor alone first goes on depositing at 100 °C in rev-vdW-DF2. Only bare C atoms and chains become graphite, so any other fragments can jam the face, and delay that by over 100 K. In r²SCAN+rVV10 the equations couldn't be integrated at some temperatures up to 400 °C, which count as giving no growth. Near or below the simulated amounts of O*, DFT's layers rebuild the face or react, so their saturation is unsure, and a real face may go on reacting.", "rev-vdW-DF2": 373.0, "r²SCAN+rVV10": 373.0, "optB88-vdW": 373.0}, {"member": "Mo(N(CH3)2)4", "note": "Perhaps lower in rev-vdW-DF2, r²SCAN+rVV10, optB88-vdW and RPBE. The precursor's carbon has no sink in the model's main runs, so any that stays shuts the face, and limits the growth by assumption. A lack of deposition by the precursor alone, or a window's upper end, is therefore no sign that it's stable. In the other limit, if its carbon can also become graphite with no barrier, which may be too easy, the precursor alone first goes on depositing at 225 °C in rev-vdW-DF2. Only bare C atoms and chains become graphite, so any other fragments can jam the face, and delay that by over 100 K. Near or below the simulated amounts of N*, DFT's layers rebuild the face or react, so their saturation is unsure, and a real face may go on reacting."}, {"member": "Mo(PhEt)2", "note": "None up to 923 K in RPBE. Perhaps lower in rev-vdW-DF2, r²SCAN+rVV10 and optB88-vdW. At 275 and 525 °C in rev-vdW-DF2; 275 and 500 °C in optB88-vdW the deposit rises in step with the precursor's dose, though the precursor alone deposits almost nothing. That run has only the shared steps, and may crowd the precursor's own O, N or Si differently, so either result may be false. As the precursor lands, a ligand already lets go of much of its hold on the metal, so its binding includes that, and its first barriers aren't those of the whole molecule. Whether a search finds such a form is partly chance, and can make similar precursors' binding differ by over 2 eV. The precursor's carbon has no sink in the model's main runs, so any that stays shuts the face, and limits the growth by assumption. A lack of deposition by the precursor alone, or a window's upper end, is therefore no sign that it's stable. In the other limit, if its carbon can also become graphite with no barrier, which may be too easy, the precursor alone first goes on depositing at 50 °C in rev-vdW-DF2. Only bare C atoms and chains become graphite, so any other fragments can jam the face, and delay that by over 100 K."}, {"member": "MoCp(CO)2(NO)", "note": "As the precursor lands, a ligand already lets go of much of its hold on the metal, so its binding includes that, and its first barriers aren't those of the whole molecule. Whether a search finds such a form is partly chance, and can make similar precursors' binding differ by over 2 eV. The precursor's carbon has no sink in the model's main runs, so any that stays shuts the face, and limits the growth by assumption. A lack of deposition by the precursor alone, or a window's upper end, is therefore no sign that it's stable. In the other limit, if its carbon can also become graphite with no barrier, which may be too easy, the precursor alone first goes on depositing at 300 °C in rev-vdW-DF2. Only bare C atoms and chains become graphite, so any other fragments can jam the face, and delay that by over 100 K. Near or below the simulated amounts of O*, DFT's layers rebuild the face or react, so their saturation is unsure, and a real face may go on reacting.", "rev-vdW-DF2": 373.0, "RPBE": 423.0}, {"member": "MoH2Cp2", "note": "Perhaps lower in rev-vdW-DF2, r²SCAN+rVV10, optB88-vdW and RPBE. With shared crowding, 373 K. As the precursor lands, a ligand already lets go of much of its hold on the metal, so its binding includes that, and its first barriers aren't those of the whole molecule. Whether a search finds such a form is partly chance, and can make similar precursors' binding differ by over 2 eV. The precursor's carbon has no sink in the model's main runs, so any that stays shuts the face, and limits the growth by assumption. A lack of deposition by the precursor alone, or a window's upper end, is therefore no sign that it's stable. In the other limit, if its carbon can also become graphite with no barrier, which may be too easy, the precursor alone first goes on depositing at 125 °C in rev-vdW-DF2. Only bare C atoms and chains become graphite, so any other fragments can jam the face, and delay that by over 100 K."}, {"member": "MoO2(acac)2", "note": "Perhaps lower in rev-vdW-DF2, r²SCAN+rVV10, optB88-vdW and RPBE. As the precursor lands, a ligand already lets go of much of its hold on the metal, so its binding includes that, and its first barriers aren't those of the whole molecule. Whether a search finds such a form is partly chance, and can make similar precursors' binding differ by over 2 eV. The precursor's carbon has no sink in the model's main runs, so any that stays shuts the face, and limits the growth by assumption. A lack of deposition by the precursor alone, or a window's upper end, is therefore no sign that it's stable. In the other limit, if its carbon can also become graphite with no barrier, which may be too easy, the precursor alone first goes on depositing at 475 °C in rev-vdW-DF2. Only bare C atoms and chains become graphite, so any other fragments can jam the face, and delay that by over 100 K. In rev-vdW-DF2 at 175 to 500 and 650 °C the cycles leave over 1.5 units of adsorbed oxide on each nm². Its crowding is from DFT's layers, which from 5 or 6 units a nm² are two storeys of linked oxide, so a real face may go on oxidising. Those curves are unsure among O*, and any oxyhalides keep their footprints. Near or below the simulated amounts of O*, DFT's layers rebuild the face or react, so their saturation is unsure, and a real face may go on reacting."}]}, {"quantity": "the lowest temperature at which the precursor by itself goes on depositing if its carbon can also become graphite with no barrier, in K", "methods_and_checks": ["Our own mean-field simulations of thermal ALD on one face of the film, every 25 °C from 50 to 650 °C, with rate constants from plane-wave DFT: rev-vdW-DF2's structures and vibrations, and each functional's single points. Doses are 10 Pa of the precursor for 2 s and 100 Pa of each co-reactant for 10 s. optB88-vdW is close kin to rev-vdW-DF2, and RPBE has no dispersion, which can give a molecule a false barrier to landing. The model has only the film's own surface and buries free carbon only where a quantity says so, so it can miss the decomposition that ends a real window. It assumes that by-products never return, so that an uphill cycle can run, that a dose of Si or B limits itself, and that just one layer of a compound film can react in a cycle, and mixes freely. It also assumes that H and a co-reactant's own species don't crowd the precursor's, though in DFT's layers they do. Many windows rest on that, so a note gives rev-vdW-DF2's value with shared crowding where it differs. Each cycle has its own list of steps, whose choice can change a carbon-bearing precursor's growth hundreds of times, and decide whether there is any. A full layer can jam, since a step's products need their whole size in it, which can give a false lack of growth. Growth can be very sensitive to those sizes: making one residue 7% smaller cut one cycle's a hundredfold, and giving fragments that differ only in H their own sizes, in place of one, moved some onsets by over 200 K, in several functionals alike. Growth counts as the film's where it's near its composition, the precursor doesn't go on depositing with its residues, and no one foreign solid stays favoured, with over one atom a nm² of its foreign elements on the face, through all the doses (in unlimited growth, the precursor's) of the last cycle, or of most of the last ones where they swing. One usually is after some dose, so a real film may be impure. Growth doesn't count as self-limited where a longer dose of the precursor, or of a co-reactant with Al or Zn, was found to raise the deposit steeply, to several layers. All four functionals put every checked deposition from a halide, a carbonyl or RuO4 too far uphill, by about half of its enthalpy's mean size, so a lack of growth, or etching, may be false even where they agree. This model missed our pass mark against published processes (70% of each outcome right, and temperatures within 50 K, better than guessing their median and 75% in order). So did an earlier version, whose cases guided its changes. It ran at its own doses, on flat faces, and is fitted to no case, but wasn't built blind to any. Growth counted, self-limited or not, at any temperature that the paper tried, unless one foreign solid stayed favoured. The figures are rev-vdW-DF2's. Its new cases are too few for a pass. Of 6 processes that grew the metal, it grew it in 3, but all of those are just old cases with one more dose. In 6 that grew an oxide or a nitride, it grew no metal, but nothing else either. For 7 precursors, its temperatures of decomposition were a mean 219 K from the published ones (42% of the absolute temperature; +162 K with its sign), or 120 K (23%; +40 K) if their carbon can become graphite, against 85 K for guessing their median. Many of the published ones are only upper bounds, and one is disputed. On the old cases, which are no test of the changes, it grew the metal in 19 of the 24 that did (RPBE in 4, and rev-vdW-DF2 in 2 if every adsorbate crowds every other), and wrongly in 3 of the 11 that didn't. It was off by 78 K (16%; +58 K) in 18 lowest reported temperatures of growth, against 47 K for guessing, and by 267 K (50%; +255 K) in 8 of decomposition, or 126 K (24%; +37 K) with graphite, against 86 K. Temperatures outside 50 to 650 °C count as those ends, and without graphite 9 of the 15 precursors didn't decompose below 650 °C. Most of the processes that grew the metal burn the ligands of Ru, Rh or Ir, and none confirms the model's growth from a chloride, or of a silicide or an aluminide. The model also missed our pass mark on published processes for Co, Cu, Ni, Pt, W and four nitrides, with no silicide or aluminide among them. They were listed beforehand, but the model was then changed after runs on closely related cycles, and a few weren't calculated. In rev-vdW-DF2 it grew the metal in 13 of 15 that did (7 if every adsorbate crowds every other, and 4 in RPBE), though two of those were only a Cu precursor's own decomposition. The count stayed at 13 until more of nitrogen's steps were added, which made it 14, but that came after these results had been seen, so the gain is no test. It grew the metal in just 2 of 12 more that had been set aside as poorer tests. It grew a conducting nitride in 2 of 10 that did, and only from 450 °C. Of 28 that gave an oxide, another nitride or nothing, it wrongly grew the conductor in 11 (4 with that crowding), and nothing in 14. With O₂ or O₃ as the only co-reactant, all 12 processes of Co, Cu, Ni and W really gave oxides, but it gave the metal in 7. It was off by a mean 122 K (23% of the absolute temperature; +89 K with its sign) in 11 lowest reported temperatures of growth, most of all on the nitrides, against 79 K for guessing their median. In 11 temperatures of decomposition, many only bounds and none on Cu or Ni, it was off by 264 K (51%; +264 K), or 135 K (26%; +84 K) with graphite, against 66 K. Those figures count as 650 °C the 2 that didn't grow below that, and the 7 that didn't decompose (1 with graphite)."], "members": [{"member": "Mo((CH3)3CN)2(N(CH3)2)2", "note": "No temperature can be given in RPBE. The precursor's carbon has no sink in the model's main runs, so any that stays shuts the face, and limits the growth by assumption. A lack of deposition by the precursor alone, or a window's upper end, is therefore no sign that it's stable. In the other limit, if its carbon can also become graphite with no barrier, which may be too easy, the precursor alone first goes on depositing at 225 °C in rev-vdW-DF2. Only bare C atoms and chains become graphite, so any other fragments can jam the face, and delay that by over 100 K.", "rev-vdW-DF2": 498.0, "r²SCAN+rVV10": 523.0, "optB88-vdW": 523.0}, {"member": "Mo(C6H6)2", "note": "No temperature can be given in RPBE. The precursor's carbon has no sink in the model's main runs, so any that stays shuts the face, and limits the growth by assumption. A lack of deposition by the precursor alone, or a window's upper end, is therefore no sign that it's stable. In the other limit, if its carbon can also become graphite with no barrier, which may be too easy, the precursor alone first goes on depositing at 250 °C in rev-vdW-DF2. Only bare C atoms and chains become graphite, so any other fragments can jam the face, and delay that by over 100 K.", "rev-vdW-DF2": 523.0, "r²SCAN+rVV10": 573.0, "optB88-vdW": 498.0}, {"member": "Mo(CH2CHCH2)Cp(CO)2", "note": "No temperature can be given in RPBE. With shared crowding, 448 K. As the precursor lands, a ligand already lets go of much of its hold on the metal, so its binding includes that, and its first barriers aren't those of the whole molecule. Whether a search finds such a form is partly chance, and can make similar precursors' binding differ by over 2 eV. The precursor's carbon has no sink in the model's main runs, so any that stays shuts the face, and limits the growth by assumption. A lack of deposition by the precursor alone, or a window's upper end, is therefore no sign that it's stable. In the other limit, if its carbon can also become graphite with no barrier, which may be too easy, the precursor alone first goes on depositing at 150 °C in rev-vdW-DF2. Only bare C atoms and chains become graphite, so any other fragments can jam the face, and delay that by over 100 K. Near or below the simulated amounts of O*, DFT's layers rebuild the face or react, so their saturation is unsure, and a real face may go on reacting.", "rev-vdW-DF2": 423.0, "r²SCAN+rVV10": 423.0, "optB88-vdW": 423.0}, {"member": "Mo(CO)6", "note": "At 175 to 200 °C in RPBE the deposit rises in step with the precursor's dose, though the precursor alone deposits almost nothing. That run has only the shared steps, and may crowd the precursor's own O, N or Si differently, so either result may be false. The precursor's carbon has no sink in the model's main runs, so any that stays shuts the face, and limits the growth by assumption. A lack of deposition by the precursor alone, or a window's upper end, is therefore no sign that it's stable. In the other limit, if its carbon can also become graphite with no barrier, which may be too easy, the precursor alone first goes on depositing at 100 °C in rev-vdW-DF2. Only bare C atoms and chains become graphite, so any other fragments can jam the face, and delay that by over 100 K. In r²SCAN+rVV10 the equations couldn't be integrated at some temperatures up to 400 °C, which count as giving no growth. Near or below the simulated amounts of O*, DFT's layers rebuild the face or react, so their saturation is unsure, and a real face may go on reacting.", "rev-vdW-DF2": 373.0, "r²SCAN+rVV10": 373.0, "optB88-vdW": 373.0, "RPBE": 498.0}, {"member": "Mo(N(CH3)2)4", "note": "No temperature can be given in RPBE. Perhaps lower in optB88-vdW. The precursor's carbon has no sink in the model's main runs, so any that stays shuts the face, and limits the growth by assumption. A lack of deposition by the precursor alone, or a window's upper end, is therefore no sign that it's stable. In the other limit, if its carbon can also become graphite with no barrier, which may be too easy, the precursor alone first goes on depositing at 225 °C in rev-vdW-DF2. Only bare C atoms and chains become graphite, so any other fragments can jam the face, and delay that by over 100 K. Near or below the simulated amounts of N*, DFT's layers rebuild the face or react, so their saturation is unsure, and a real face may go on reacting.", "rev-vdW-DF2": 498.0, "r²SCAN+rVV10": 523.0}, {"member": "Mo(PhEt)2", "note": "No temperature can be given in RPBE. Perhaps lower in rev-vdW-DF2 and r²SCAN+rVV10. At 275 and 525 °C in rev-vdW-DF2; 275 and 500 °C in optB88-vdW the deposit rises in step with the precursor's dose, though the precursor alone deposits almost nothing. That run has only the shared steps, and may crowd the precursor's own O, N or Si differently, so either result may be false. As the precursor lands, a ligand already lets go of much of its hold on the metal, so its binding includes that, and its first barriers aren't those of the whole molecule. Whether a search finds such a form is partly chance, and can make similar precursors' binding differ by over 2 eV. The precursor's carbon has no sink in the model's main runs, so any that stays shuts the face, and limits the growth by assumption. A lack of deposition by the precursor alone, or a window's upper end, is therefore no sign that it's stable. In the other limit, if its carbon can also become graphite with no barrier, which may be too easy, the precursor alone first goes on depositing at 50 °C in rev-vdW-DF2. Only bare C atoms and chains become graphite, so any other fragments can jam the face, and delay that by over 100 K."}, {"member": "MoCp(CO)2(NO)", "note": "With shared crowding, 598 K. As the precursor lands, a ligand already lets go of much of its hold on the metal, so its binding includes that, and its first barriers aren't those of the whole molecule. Whether a search finds such a form is partly chance, and can make similar precursors' binding differ by over 2 eV. The precursor's carbon has no sink in the model's main runs, so any that stays shuts the face, and limits the growth by assumption. A lack of deposition by the precursor alone, or a window's upper end, is therefore no sign that it's stable. In the other limit, if its carbon can also become graphite with no barrier, which may be too easy, the precursor alone first goes on depositing at 300 °C in rev-vdW-DF2. Only bare C atoms and chains become graphite, so any other fragments can jam the face, and delay that by over 100 K. Near or below the simulated amounts of O*, DFT's layers rebuild the face or react, so their saturation is unsure, and a real face may go on reacting.", "rev-vdW-DF2": 573.0, "r²SCAN+rVV10": 598.0, "optB88-vdW": 498.0, "RPBE": 673.0}, {"member": "MoH2Cp2", "note": "As the precursor lands, a ligand already lets go of much of its hold on the metal, so its binding includes that, and its first barriers aren't those of the whole molecule. Whether a search finds such a form is partly chance, and can make similar precursors' binding differ by over 2 eV. The precursor's carbon has no sink in the model's main runs, so any that stays shuts the face, and limits the growth by assumption. A lack of deposition by the precursor alone, or a window's upper end, is therefore no sign that it's stable. In the other limit, if its carbon can also become graphite with no barrier, which may be too easy, the precursor alone first goes on depositing at 125 °C in rev-vdW-DF2. Only bare C atoms and chains become graphite, so any other fragments can jam the face, and delay that by over 100 K.", "r²SCAN+rVV10": 423.0, "optB88-vdW": 423.0, "RPBE": 448.0}, {"member": "MoO2(acac)2", "note": "As the precursor lands, a ligand already lets go of much of its hold on the metal, so its binding includes that, and its first barriers aren't those of the whole molecule. Whether a search finds such a form is partly chance, and can make similar precursors' binding differ by over 2 eV. The precursor's carbon has no sink in the model's main runs, so any that stays shuts the face, and limits the growth by assumption. A lack of deposition by the precursor alone, or a window's upper end, is therefore no sign that it's stable. In the other limit, if its carbon can also become graphite with no barrier, which may be too easy, the precursor alone first goes on depositing at 475 °C in rev-vdW-DF2. Only bare C atoms and chains become graphite, so any other fragments can jam the face, and delay that by over 100 K. In rev-vdW-DF2 at 175 to 500 and 650 °C the cycles leave over 1.5 units of adsorbed oxide on each nm². Its crowding is from DFT's layers, which from 5 or 6 units a nm² are two storeys of linked oxide, so a real face may go on oxidising. Those curves are unsure among O*, and any oxyhalides keep their footprints. Near or below the simulated amounts of O*, DFT's layers rebuild the face or react, so their saturation is unsure, and a real face may go on reacting.", "rev-vdW-DF2": 748.0, "r²SCAN+rVV10": 773.0, "optB88-vdW": 548.0, "RPBE": 623.0}]}, {"quantity": "the width of the film's window of self-limited growth up to 400 °C, in K (25 for each temperature in it)", "methods_and_checks": ["Our own mean-field simulations of thermal ALD on one face of the film, every 25 °C from 50 to 650 °C, with rate constants from plane-wave DFT: rev-vdW-DF2's structures and vibrations, and each functional's single points. Doses are 10 Pa of the precursor for 2 s and 100 Pa of each co-reactant for 10 s. optB88-vdW is close kin to rev-vdW-DF2, and RPBE has no dispersion, which can give a molecule a false barrier to landing. The model has only the film's own surface and buries free carbon only where a quantity says so, so it can miss the decomposition that ends a real window. It assumes that by-products never return, so that an uphill cycle can run, that a dose of Si or B limits itself, and that just one layer of a compound film can react in a cycle, and mixes freely. It also assumes that H and a co-reactant's own species don't crowd the precursor's, though in DFT's layers they do. Many windows rest on that, so a note gives rev-vdW-DF2's value with shared crowding where it differs. Each cycle has its own list of steps, whose choice can change a carbon-bearing precursor's growth hundreds of times, and decide whether there is any. A full layer can jam, since a step's products need their whole size in it, which can give a false lack of growth. Growth can be very sensitive to those sizes: making one residue 7% smaller cut one cycle's a hundredfold, and giving fragments that differ only in H their own sizes, in place of one, moved some onsets by over 200 K, in several functionals alike. Growth counts as the film's where it's near its composition, the precursor doesn't go on depositing with its residues, and no one foreign solid stays favoured, with over one atom a nm² of its foreign elements on the face, through all the doses (in unlimited growth, the precursor's) of the last cycle, or of most of the last ones where they swing. One usually is after some dose, so a real film may be impure. Growth doesn't count as self-limited where a longer dose of the precursor, or of a co-reactant with Al or Zn, was found to raise the deposit steeply, to several layers. All four functionals put every checked deposition from a halide, a carbonyl or RuO4 too far uphill, by about half of its enthalpy's mean size, so a lack of growth, or etching, may be false even where they agree. This model missed our pass mark against published processes (70% of each outcome right, and temperatures within 50 K, better than guessing their median and 75% in order). So did an earlier version, whose cases guided its changes. It ran at its own doses, on flat faces, and is fitted to no case, but wasn't built blind to any. Growth counted, self-limited or not, at any temperature that the paper tried, unless one foreign solid stayed favoured. The figures are rev-vdW-DF2's. Its new cases are too few for a pass. Of 6 processes that grew the metal, it grew it in 3, but all of those are just old cases with one more dose. In 6 that grew an oxide or a nitride, it grew no metal, but nothing else either. For 7 precursors, its temperatures of decomposition were a mean 219 K from the published ones (42% of the absolute temperature; +162 K with its sign), or 120 K (23%; +40 K) if their carbon can become graphite, against 85 K for guessing their median. Many of the published ones are only upper bounds, and one is disputed. On the old cases, which are no test of the changes, it grew the metal in 19 of the 24 that did (RPBE in 4, and rev-vdW-DF2 in 2 if every adsorbate crowds every other), and wrongly in 3 of the 11 that didn't. It was off by 78 K (16%; +58 K) in 18 lowest reported temperatures of growth, against 47 K for guessing, and by 267 K (50%; +255 K) in 8 of decomposition, or 126 K (24%; +37 K) with graphite, against 86 K. Temperatures outside 50 to 650 °C count as those ends, and without graphite 9 of the 15 precursors didn't decompose below 650 °C. Most of the processes that grew the metal burn the ligands of Ru, Rh or Ir, and none confirms the model's growth from a chloride, or of a silicide or an aluminide. The model also missed our pass mark on published processes for Co, Cu, Ni, Pt, W and four nitrides, with no silicide or aluminide among them. They were listed beforehand, but the model was then changed after runs on closely related cycles, and a few weren't calculated. In rev-vdW-DF2 it grew the metal in 13 of 15 that did (7 if every adsorbate crowds every other, and 4 in RPBE), though two of those were only a Cu precursor's own decomposition. The count stayed at 13 until more of nitrogen's steps were added, which made it 14, but that came after these results had been seen, so the gain is no test. It grew the metal in just 2 of 12 more that had been set aside as poorer tests. It grew a conducting nitride in 2 of 10 that did, and only from 450 °C. Of 28 that gave an oxide, another nitride or nothing, it wrongly grew the conductor in 11 (4 with that crowding), and nothing in 14. With O₂ or O₃ as the only co-reactant, all 12 processes of Co, Cu, Ni and W really gave oxides, but it gave the metal in 7. It was off by a mean 122 K (23% of the absolute temperature; +89 K with its sign) in 11 lowest reported temperatures of growth, most of all on the nitrides, against 79 K for guessing their median. In 11 temperatures of decomposition, many only bounds and none on Cu or Ni, it was off by 264 K (51%; +264 K), or 135 K (26%; +84 K) with graphite, against 66 K. Those figures count as 650 °C the 2 that didn't grow below that, and the 7 that didn't decompose (1 with graphite)."], "members": [{"member": "Mo((CH3)3CN)2(N(CH3)2)2", "note": "With shared crowding, 0 K. The precursor's own deposition leaves 0 K of rev-vdW-DF2's window if its carbon can also become graphite with no barrier. At 400 °C rev-vdW-DF2 favours solid MoC after Mo((CH3)3CN)2(N(CH3)2)2, by 0.28 eV an atom; and MoO2 after O2, by 1.51 eV an atom. The model keeps such atoms on top, for another dose to remove, so a real film may be less pure, or that solid. The precursor's carbon has no sink in the model's main runs, so any that stays shuts the face, and limits the growth by assumption. A lack of deposition by the precursor alone, or a window's upper end, is therefore no sign that it's stable. In the other limit, if its carbon can also become graphite with no barrier, which may be too easy, the precursor alone first goes on depositing at 225 °C in rev-vdW-DF2. Only bare C atoms and chains become graphite, so any other fragments can jam the face, and delay that by over 100 K. MoO3 leaves as fast as its vapour pressure in the model allows at 625 to 650 °C in rev-vdW-DF2; 300 to 375 °C in RPBE. That rate is an upper bound, and the pressure can be several powers of ten off, so any etching, onset or end of growth there is unsure. At 325 °C in RPBE the cycles don't settle, but swing, and their mean is given. Such swings need the model's uniform layer, and may not be real. Up to 400 °C the film is etched as MoO3 in only some functionals (325 to 400 °C in RPBE), so that may be their error. At 325 °C that gas's vapour pressure is about 1e-17 Pa in rev-vdW-DF2, 1e-21 Pa in r²SCAN+rVV10, 1e-19 Pa in optB88-vdW and 1e-6 Pa in RPBE. Near or below the simulated amounts of O*, DFT's layers rebuild the face or react, so their saturation is unsure, and a real face may go on reacting.", "optB88-vdW": 0.0, "RPBE": 0.0}, {"member": "Mo(C6H6)2", "note": "With shared crowding, 0 K. The precursor's own deposition leaves 25 K of rev-vdW-DF2's window if its carbon can also become graphite with no barrier. At 350 °C rev-vdW-DF2 favours solid C after Mo(C6H6)2, by 0.86 eV an atom; and MoO2 after O2, by 1.55 eV an atom. The model keeps such atoms on top, for another dose to remove, so a real film may be less pure, or that solid. The precursor's carbon has no sink in the model's main runs, so any that stays shuts the face, and limits the growth by assumption. A lack of deposition by the precursor alone, or a window's upper end, is therefore no sign that it's stable. In the other limit, if its carbon can also become graphite with no barrier, which may be too easy, the precursor alone first goes on depositing at 250 °C in rev-vdW-DF2. Only bare C atoms and chains become graphite, so any other fragments can jam the face, and delay that by over 100 K. MoO3 leaves as fast as its vapour pressure in the model allows at 625 to 650 °C in rev-vdW-DF2; 300 to 375 °C in RPBE. That rate is an upper bound, and the pressure can be several powers of ten off, so any etching, onset or end of growth there is unsure. At 325 °C in RPBE the cycles don't settle, but swing, and their mean is given. Such swings need the model's uniform layer, and may not be real. Up to 400 °C the film is etched as MoO3 in only some functionals (325 to 400 °C in RPBE), so that may be their error. At 325 °C that gas's vapour pressure is about 1e-17 Pa in rev-vdW-DF2, 1e-21 Pa in r²SCAN+rVV10, 1e-19 Pa in optB88-vdW and 1e-6 Pa in RPBE. Near or below the simulated amounts of O*, DFT's layers rebuild the face or react, so their saturation is unsure, and a real face may go on reacting.", "rev-vdW-DF2": 125.0, "r²SCAN+rVV10": 75.0, "optB88-vdW": 75.0, "RPBE": 0.0}, {"member": "Mo(CH2CHCH2)Cp(CO)2", "note": "With shared crowding, 0 K. The precursor's own deposition leaves 0 K of rev-vdW-DF2's window if its carbon can also become graphite with no barrier. At 350 °C rev-vdW-DF2 favours solid C after Mo(CH2CHCH2)Cp(CO)2, by 0.54 eV an atom; and MoO2 after O2, by 1.55 eV an atom. The model keeps such atoms on top, for another dose to remove, so a real film may be less pure, or that solid. As the precursor lands, a ligand already lets go of much of its hold on the metal, so its binding includes that, and its first barriers aren't those of the whole molecule. Whether a search finds such a form is partly chance, and can make similar precursors' binding differ by over 2 eV. The precursor's carbon has no sink in the model's main runs, so any that stays shuts the face, and limits the growth by assumption. A lack of deposition by the precursor alone, or a window's upper end, is therefore no sign that it's stable. In the other limit, if its carbon can also become graphite with no barrier, which may be too easy, the precursor alone first goes on depositing at 150 °C in rev-vdW-DF2. Only bare C atoms and chains become graphite, so any other fragments can jam the face, and delay that by over 100 K. MoO3 leaves as fast as its vapour pressure in the model allows at 625 to 650 °C in rev-vdW-DF2; 300 to 375 °C in RPBE. That rate is an upper bound, and the pressure can be several powers of ten off, so any etching, onset or end of growth there is unsure. At 325 °C in RPBE the cycles don't settle, but swing, and their mean is given. Such swings need the model's uniform layer, and may not be real. Up to 400 °C the film is etched as MoO3 in only some functionals (350 to 400 °C in RPBE), so that may be their error. At 350 °C that gas's vapour pressure is about 1e-16 Pa in rev-vdW-DF2, 1e-20 Pa in r²SCAN+rVV10, 1e-17 Pa in optB88-vdW and 1e-5 Pa in RPBE. Near or below the simulated amounts of O*, DFT's layers rebuild the face or react, so their saturation is unsure, and a real face may go on reacting.", "rev-vdW-DF2": 125.0, "r²SCAN+rVV10": 75.0, "optB88-vdW": 75.0}, {"member": "Mo(CO)6", "note": "At 175 to 200 °C in RPBE the deposit rises in step with the precursor's dose, though the precursor alone deposits almost nothing. That run has only the shared steps, and may crowd the precursor's own O, N or Si differently, so either result may be false. The precursor's carbon has no sink in the model's main runs, so any that stays shuts the face, and limits the growth by assumption. A lack of deposition by the precursor alone, or a window's upper end, is therefore no sign that it's stable. In the other limit, if its carbon can also become graphite with no barrier, which may be too easy, the precursor alone first goes on depositing at 100 °C in rev-vdW-DF2. Only bare C atoms and chains become graphite, so any other fragments can jam the face, and delay that by over 100 K. In r²SCAN+rVV10 the equations couldn't be integrated at some temperatures up to 400 °C, which count as giving no growth. MoO3 leaves as fast as its vapour pressure in the model allows at 625 to 650 °C in rev-vdW-DF2; 300 to 375 °C in RPBE. That rate is an upper bound, and the pressure can be several powers of ten off, so any etching, onset or end of growth there is unsure. Near or below the simulated amounts of O*, DFT's layers rebuild the face or react, so their saturation is unsure, and a real face may go on reacting.", "rev-vdW-DF2": 0.0, "r²SCAN+rVV10": 0.0, "optB88-vdW": 0.0, "RPBE": 0.0}, {"member": "Mo(N(CH3)2)4", "note": "With shared crowding, 0 K. The precursor's own deposition leaves 0 K of rev-vdW-DF2's window if its carbon can also become graphite with no barrier. At 375 °C rev-vdW-DF2 favours solid MoC after Mo(N(CH3)2)4, by 0.30 eV an atom; and MoO2 after O2, by 1.53 eV an atom. The model keeps such atoms on top, for another dose to remove, so a real film may be less pure, or that solid. The precursor's carbon has no sink in the model's main runs, so any that stays shuts the face, and limits the growth by assumption. A lack of deposition by the precursor alone, or a window's upper end, is therefore no sign that it's stable. In the other limit, if its carbon can also become graphite with no barrier, which may be too easy, the precursor alone first goes on depositing at 225 °C in rev-vdW-DF2. Only bare C atoms and chains become graphite, so any other fragments can jam the face, and delay that by over 100 K. MoO3 leaves as fast as its vapour pressure in the model allows at 625 to 650 °C in rev-vdW-DF2; 300 to 375 °C in RPBE. That rate is an upper bound, and the pressure can be several powers of ten off, so any etching, onset or end of growth there is unsure. Up to 400 °C the film is etched as MoO3 in only some functionals (325 to 400 °C in RPBE), so that may be their error. At 325 °C that gas's vapour pressure is about 1e-17 Pa in rev-vdW-DF2, 1e-21 Pa in r²SCAN+rVV10, 1e-19 Pa in optB88-vdW and 1e-6 Pa in RPBE. Near or below the simulated amounts of N* and O*, DFT's layers rebuild the face or react, so their saturation is unsure, and a real face may go on reacting.", "rev-vdW-DF2": 75.0, "RPBE": 0.0}, {"member": "Mo(PhEt)2", "note": "With shared crowding, 0 K. The precursor's own deposition leaves 0 K of rev-vdW-DF2's window if its carbon can also become graphite with no barrier. At 375 °C rev-vdW-DF2 favours solid MoC after Mo(PhEt)2, by 0.30 eV an atom; and MoO2 after O2, by 1.53 eV an atom. The model keeps such atoms on top, for another dose to remove, so a real film may be less pure, or that solid. At 275 and 525 °C in rev-vdW-DF2; 275 and 500 °C in optB88-vdW the deposit rises in step with the precursor's dose, though the precursor alone deposits almost nothing. That run has only the shared steps, and may crowd the precursor's own O, N or Si differently, so either result may be false. As the precursor lands, a ligand already lets go of much of its hold on the metal, so its binding includes that, and its first barriers aren't those of the whole molecule. Whether a search finds such a form is partly chance, and can make similar precursors' binding differ by over 2 eV. The precursor's carbon has no sink in the model's main runs, so any that stays shuts the face, and limits the growth by assumption. A lack of deposition by the precursor alone, or a window's upper end, is therefore no sign that it's stable. In the other limit, if its carbon can also become graphite with no barrier, which may be too easy, the precursor alone first goes on depositing at 50 °C in rev-vdW-DF2. Only bare C atoms and chains become graphite, so any other fragments can jam the face, and delay that by over 100 K. MoO3 leaves as fast as its vapour pressure in the model allows at 625 to 650 °C in rev-vdW-DF2; 300 to 375 °C in RPBE. That rate is an upper bound, and the pressure can be several powers of ten off, so any etching, onset or end of growth there is unsure. Growth counts as self-limited at 425 to 550 °C in r²SCAN+rVV10; 425 to 475 °C in optB88-vdW, though it's unlimited at a lower temperature. Only thresholds tell the two apart, so it may still rise in step with the dose. Growth counts as self-limited at 400 to 475 °C in rev-vdW-DF2, but may not be saturated, since at up to 100 K less the deposit rises steeply with a longer dose. At 325 °C in RPBE the cycles don't settle, but swing, and their mean is given. Such swings need the model's uniform layer, and may not be real. Up to 400 °C the film is etched as MoO3 in only some functionals (325 to 400 °C in RPBE), so that may be their error. At 325 °C that gas's vapour pressure is about 1e-17 Pa in rev-vdW-DF2, 1e-21 Pa in r²SCAN+rVV10, 1e-19 Pa in optB88-vdW and 1e-6 Pa in RPBE. Near or below the simulated amounts of O*, DFT's layers rebuild the face or react, so their saturation is unsure, and a real face may go on reacting.", "rev-vdW-DF2": 25.0, "r²SCAN+rVV10": 0.0, "optB88-vdW": 0.0, "RPBE": 0.0}, {"member": "MoCl4", "note": "MoCl3 or MoO3 leaves as fast as its vapour pressure in the model allows at 325 and 650 °C in rev-vdW-DF2; 350 to 375 °C in r²SCAN+rVV10; 300 to 375 °C in RPBE. That rate is an upper bound, and the pressure can be several powers of ten off, so any etching, onset or end of growth there is unsure. At 325 °C in RPBE the cycles don't settle, but swing, and their mean is given. Such swings need the model's uniform layer, and may not be real. Near or below the simulated amounts of O*, DFT's layers rebuild the face or react, so their saturation is unsure, and a real face may go on reacting.", "rev-vdW-DF2": 0.0, "r²SCAN+rVV10": 0.0, "optB88-vdW": 0.0, "RPBE": 0.0}, {"member": "MoCl5", "note": "MoO3 leaves as fast as its vapour pressure in the model allows at 650 °C in rev-vdW-DF2; 300 to 350 °C in RPBE. That rate is an upper bound, and the pressure can be several powers of ten off, so any etching, onset or end of growth there is unsure. Near or below the simulated amounts of O*, DFT's layers rebuild the face or react, so their saturation is unsure, and a real face may go on reacting.", "rev-vdW-DF2": 0.0, "r²SCAN+rVV10": 0.0, "optB88-vdW": 0.0, "RPBE": 0.0}, {"member": "MoCp(CO)2(NO)", "note": "With shared crowding, 0 K. The precursor's own deposition leaves 0 K of rev-vdW-DF2's window if its carbon can also become graphite with no barrier. At 375 °C rev-vdW-DF2 favours solid C after MoCp(CO)2(NO), by 0.74 eV an atom; and MoO2 after O2, by 1.53 eV an atom. The model keeps such atoms on top, for another dose to remove, so a real film may be less pure, or that solid. As the precursor lands, a ligand already lets go of much of its hold on the metal, so its binding includes that, and its first barriers aren't those of the whole molecule. Whether a search finds such a form is partly chance, and can make similar precursors' binding differ by over 2 eV. The precursor's carbon has no sink in the model's main runs, so any that stays shuts the face, and limits the growth by assumption. A lack of deposition by the precursor alone, or a window's upper end, is therefore no sign that it's stable. In the other limit, if its carbon can also become graphite with no barrier, which may be too easy, the precursor alone first goes on depositing at 300 °C in rev-vdW-DF2. Only bare C atoms and chains become graphite, so any other fragments can jam the face, and delay that by over 100 K. MoO3 leaves as fast as its vapour pressure in the model allows at 625 to 650 °C in rev-vdW-DF2; 300 to 375 °C in RPBE. That rate is an upper bound, and the pressure can be several powers of ten off, so any etching, onset or end of growth there is unsure. At 325 °C in RPBE the cycles don't settle, but swing, and their mean is given. Such swings need the model's uniform layer, and may not be real. Up to 400 °C the film is etched as MoO3 in only some functionals (375 °C in RPBE), so that may be their error. At 375 °C that gas's vapour pressure is about 1e-15 Pa in rev-vdW-DF2, 1e-18 Pa in r²SCAN+rVV10, 1e-16 Pa in optB88-vdW and 1e-4 Pa in RPBE. Near or below the simulated amounts of O*, DFT's layers rebuild the face or react, so their saturation is unsure, and a real face may go on reacting.", "rev-vdW-DF2": 100.0, "r²SCAN+rVV10": 75.0, "optB88-vdW": 75.0, "RPBE": 75.0}, {"member": "MoH2Cp2", "note": "With shared crowding, 0 K. The precursor's own deposition leaves 0 K of rev-vdW-DF2's window if its carbon can also become graphite with no barrier. At 350 °C rev-vdW-DF2 favours solid C after MoH2Cp2, by 1.21 eV an atom; and MoO2 after O2, by 1.55 eV an atom. The model keeps such atoms on top, for another dose to remove, so a real film may be less pure, or that solid. As the precursor lands, a ligand already lets go of much of its hold on the metal, so its binding includes that, and its first barriers aren't those of the whole molecule. Whether a search finds such a form is partly chance, and can make similar precursors' binding differ by over 2 eV. The precursor's carbon has no sink in the model's main runs, so any that stays shuts the face, and limits the growth by assumption. A lack of deposition by the precursor alone, or a window's upper end, is therefore no sign that it's stable. In the other limit, if its carbon can also become graphite with no barrier, which may be too easy, the precursor alone first goes on depositing at 125 °C in rev-vdW-DF2. Only bare C atoms and chains become graphite, so any other fragments can jam the face, and delay that by over 100 K. MoO3 leaves as fast as its vapour pressure in the model allows at 625 to 650 °C in rev-vdW-DF2; 300 to 375 °C in RPBE. That rate is an upper bound, and the pressure can be several powers of ten off, so any etching, onset or end of growth there is unsure. At 325 °C in RPBE the cycles don't settle, but swing, and their mean is given. Such swings need the model's uniform layer, and may not be real. Up to 400 °C the film is etched as MoO3 in only some functionals (350 to 400 °C in RPBE), so that may be their error. At 350 °C that gas's vapour pressure is about 1e-16 Pa in rev-vdW-DF2, 1e-20 Pa in r²SCAN+rVV10, 1e-17 Pa in optB88-vdW and 1e-5 Pa in RPBE. Near or below the simulated amounts of O*, DFT's layers rebuild the face or react, so their saturation is unsure, and a real face may go on reacting.", "rev-vdW-DF2": 125.0, "r²SCAN+rVV10": 75.0, "optB88-vdW": 100.0, "RPBE": 25.0}, {"member": "MoO2(acac)2", "note": "With shared crowding, 0 K. At 400 °C rev-vdW-DF2 favours solid C after MoO2(acac)2, by 0.56 eV an atom; and C after O2, by 3.16 eV an atom. The model keeps such atoms on top, for another dose to remove, so a real film may be less pure, or that solid. As the precursor lands, a ligand already lets go of much of its hold on the metal, so its binding includes that, and its first barriers aren't those of the whole molecule. Whether a search finds such a form is partly chance, and can make similar precursors' binding differ by over 2 eV. The precursor's carbon has no sink in the model's main runs, so any that stays shuts the face, and limits the growth by assumption. A lack of deposition by the precursor alone, or a window's upper end, is therefore no sign that it's stable. In the other limit, if its carbon can also become graphite with no barrier, which may be too easy, the precursor alone first goes on depositing at 475 °C in rev-vdW-DF2. Only bare C atoms and chains become graphite, so any other fragments can jam the face, and delay that by over 100 K. MoO2 or MoO3 leaves as fast as its vapour pressure in the model allows at 650 °C in rev-vdW-DF2; 325 to 350 and 625 to 650 °C in RPBE. That rate is an upper bound, and the pressure can be several powers of ten off, so any etching, onset or end of growth there is unsure. At 400 °C in r²SCAN+rVV10 the cycles don't settle, but swing, and their mean is given. Such swings need the model's uniform layer, and may not be real. Up to 400 °C the film is etched as MoO3 in only some functionals (325 to 400 °C in RPBE), so that may be their error. At 325 °C that gas's vapour pressure is about 1e-17 Pa in rev-vdW-DF2, 1e-21 Pa in r²SCAN+rVV10, 1e-19 Pa in optB88-vdW and 1e-6 Pa in RPBE. In rev-vdW-DF2 at 175 to 500 and 650 °C the cycles leave over 1.5 units of adsorbed oxide on each nm². Its crowding is from DFT's layers, which from 5 or 6 units a nm² are two storeys of linked oxide, so a real face may go on oxidising. Those curves are unsure among O*, and any oxyhalides keep their footprints. Near or below the simulated amounts of O*, DFT's layers rebuild the face or react, so their saturation is unsure, and a real face may go on reacting.", "rev-vdW-DF2": 25.0, "r²SCAN+rVV10": 0.0, "optB88-vdW": 0.0, "RPBE": 0.0}, {"member": "MoO2Br2", "note": "With shared crowding, 0 K. At 400 °C rev-vdW-DF2 favours solid MoO2 after MoO2Br2, by 0.28 eV an atom; and MoO2 after O2, by 1.51 eV an atom. The model keeps such atoms on top, for another dose to remove, so a real film may be less pure, or that solid. MoO2 or MoO2Br or MoO3 leaves as fast as its vapour pressure in the model allows at 625 to 650 °C in rev-vdW-DF2; 525 to 550 °C in r²SCAN+rVV10; 500 to 525 °C in optB88-vdW; 325 to 350 and 625 to 650 °C in RPBE. That rate is an upper bound, and the pressure can be several powers of ten off, so any etching, onset or end of growth there is unsure. At 400 °C in r²SCAN+rVV10 the cycles don't settle, but swing, and their mean is given. Such swings need the model's uniform layer, and may not be real. Up to 400 °C the film is etched as MoO3 in only some functionals (325 to 400 °C in RPBE), so that may be their error. At 325 °C that gas's vapour pressure is about 1e-17 Pa in rev-vdW-DF2, 1e-21 Pa in r²SCAN+rVV10, 1e-19 Pa in optB88-vdW and 1e-6 Pa in RPBE. In rev-vdW-DF2 at 300 to 650 °C the cycles leave over 1.5 units of adsorbed oxide on each nm². Its crowding is from DFT's layers, which from 5 or 6 units a nm² are two storeys of linked oxide, so a real face may go on oxidising. Those curves are unsure among O*, and any oxyhalides keep their footprints. Near or below the simulated amounts of O*, DFT's layers rebuild the face or react, so their saturation is unsure, and a real face may go on reacting.", "rev-vdW-DF2": 25.0, "r²SCAN+rVV10": 0.0, "optB88-vdW": 0.0, "RPBE": 0.0}, {"member": "MoO2Cl2", "note": "MoO2 or MoO2Cl or MoO3 leaves as fast as its vapour pressure in the model allows at 625 to 650 °C in rev-vdW-DF2; 500 °C in r²SCAN+rVV10; 325 to 350 and 625 to 650 °C in RPBE. That rate is an upper bound, and the pressure can be several powers of ten off, so any etching, onset or end of growth there is unsure. At 375 °C in rev-vdW-DF2; 400 °C in r²SCAN+rVV10; 300 °C in RPBE the cycles don't settle, but swing, and their mean is given. Such swings need the model's uniform layer, and may not be real. Up to 400 °C the film is etched as MoO3 in only some functionals (325 to 400 °C in RPBE), so that may be their error. At 325 °C that gas's vapour pressure is about 1e-17 Pa in rev-vdW-DF2, 1e-21 Pa in r²SCAN+rVV10, 1e-19 Pa in optB88-vdW and 1e-6 Pa in RPBE. In rev-vdW-DF2 at 250 to 650 °C the cycles leave over 1.5 units of adsorbed oxide on each nm². Its crowding is from DFT's layers, which from 5 or 6 units a nm² are two storeys of linked oxide, so a real face may go on oxidising. Those curves are unsure among O*, and any oxyhalides keep their footprints. Near or below the simulated amounts of O*, DFT's layers rebuild the face or react, so their saturation is unsure, and a real face may go on reacting.", "rev-vdW-DF2": 0.0, "r²SCAN+rVV10": 0.0, "optB88-vdW": 0.0, "RPBE": 0.0}, {"member": "MoO2I2", "note": "MoO2 or MoO2I or MoO3 leaves as fast as its vapour pressure in the model allows at 500 to 550 and 625 to 650 °C in rev-vdW-DF2; 550 °C in r²SCAN+rVV10; 525 to 650 °C in optB88-vdW; 325 to 350 and 625 to 650 °C in RPBE. That rate is an upper bound, and the pressure can be several powers of ten off, so any etching, onset or end of growth there is unsure. In rev-vdW-DF2 MoO2I2's dose is over 10,000 times its vapour pressure at 50 to 75 °C, so it would probably just condense there. The model doesn't let it, so any growth there may be false. At 400 °C in r²SCAN+rVV10 the cycles don't settle, but swing, and their mean is given. Such swings need the model's uniform layer, and may not be real. Up to 400 °C the film is etched as MoO3 in only some functionals (325 to 400 °C in RPBE), so that may be their error. At 325 °C that gas's vapour pressure is about 1e-17 Pa in rev-vdW-DF2, 1e-21 Pa in r²SCAN+rVV10, 1e-19 Pa in optB88-vdW and 1e-6 Pa in RPBE. In rev-vdW-DF2 at 300 to 650 °C the cycles leave over 1.5 units of adsorbed oxide on each nm². Its crowding is from DFT's layers, which from 5 or 6 units a nm² are two storeys of linked oxide, so a real face may go on oxidising. Those curves are unsure among O*, and any oxyhalides keep their footprints. Near or below the simulated amounts of O*, DFT's layers rebuild the face or react, so their saturation is unsure, and a real face may go on reacting.", "rev-vdW-DF2": 0.0, "r²SCAN+rVV10": 0.0, "optB88-vdW": 0.0, "RPBE": 0.0}, {"member": "MoOCl4", "note": "MoO2 or MoO3 leaves as fast as its vapour pressure in the model allows at 625 to 650 °C in rev-vdW-DF2; 325 to 375 and 625 to 650 °C in RPBE. That rate is an upper bound, and the pressure can be several powers of ten off, so any etching, onset or end of growth there is unsure. At 400 °C in r²SCAN+rVV10; 300 °C in RPBE the cycles don't settle, but swing, and their mean is given. Such swings need the model's uniform layer, and may not be real. In rev-vdW-DF2 at 300 to 650 °C the cycles leave over 1.5 units of adsorbed oxide on each nm². Its crowding is from DFT's layers, which from 5 or 6 units a nm² are two storeys of linked oxide, so a real face may go on oxidising. Those curves are unsure among O*, and any oxyhalides keep their footprints. Near or below the simulated amounts of O*, DFT's layers rebuild the face or react, so their saturation is unsure, and a real face may go on reacting.", "rev-vdW-DF2": 0.0, "r²SCAN+rVV10": 0.0, "optB88-vdW": 0.0, "RPBE": 0.0}]}]}